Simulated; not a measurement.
{"series": "Thermal ALD on Mo(110) with H2O", "what_changes": "the metal's precursor", "about": "These values are gathered from the members' own records, and the series may have further members that aren't given here. A pair of members is compared in the methods that have both. The methods disagree on it if two put it in opposite orders, each by more than any stated margin, and it's otherwise too close to tell if one is within that margin. Signs are counted likewise. A percentage is null where the mean size is within the margin. Agreement between methods doesn't show that they're right.", "quantities": [{"quantity": "the lowest temperature at which the film grows, limited or not, in K", "methods_and_checks": ["Our own mean-field simulations of thermal ALD on one face of the film, every 25 °C from 50 to 650 °C, with rate constants from plane-wave DFT: rev-vdW-DF2's structures and vibrations, and each functional's single points. Doses are 10 Pa of the precursor for 2 s and 100 Pa of each co-reactant for 10 s. optB88-vdW is close kin to rev-vdW-DF2, and RPBE has no dispersion, which can give a molecule a false barrier to landing. The model has only the film's own surface and buries free carbon only where a quantity says so, so it can miss the decomposition that ends a real window. It assumes that by-products never return, so that an uphill cycle can run, that a dose of Si or B limits itself, and that just one layer of a compound film can react in a cycle, and mixes freely. It also assumes that H and a co-reactant's own species don't crowd the precursor's, though in DFT's layers they do. Many windows rest on that, so a note gives rev-vdW-DF2's value with shared crowding where it differs. Each cycle has its own list of steps, whose choice can change a carbon-bearing precursor's growth hundreds of times, and decide whether there is any. A full layer can jam, since a step's products need their whole size in it, which can give a false lack of growth. Growth can be very sensitive to those sizes: making one residue 7% smaller cut one cycle's a hundredfold, and giving fragments that differ only in H their own sizes, in place of one, moved some onsets by over 200 K, in several functionals alike. Growth counts as the film's where it's near its composition, the precursor doesn't go on depositing with its residues, and no one foreign solid stays favoured, with over one atom a nm² of its foreign elements on the face, through all the doses (in unlimited growth, the precursor's) of the last cycle, or of most of the last ones where they swing. One usually is after some dose, so a real film may be impure. Growth doesn't count as self-limited where a longer dose of the precursor, or of a co-reactant with Al or Zn, was found to raise the deposit steeply, to several layers. All four functionals put every checked deposition from a halide, a carbonyl or RuO4 too far uphill, by about half of its enthalpy's mean size, so a lack of growth, or etching, may be false even where they agree. This model missed our pass mark against published processes (70% of each outcome right, and temperatures within 50 K, better than guessing their median and 75% in order). So did an earlier version, whose cases guided its changes. It ran at its own doses, on flat faces, and is fitted to no case, but wasn't built blind to any. Growth counted, self-limited or not, at any temperature that the paper tried, unless one foreign solid stayed favoured. The figures are rev-vdW-DF2's. Its new cases are too few for a pass. Of 6 processes that grew the metal, it grew it in 3, but all of those are just old cases with one more dose. In 6 that grew an oxide or a nitride, it grew no metal, but nothing else either. For 7 precursors, its temperatures of decomposition were a mean 219 K from the published ones (42% of the absolute temperature; +162 K with its sign), or 120 K (23%; +40 K) if their carbon can become graphite, against 85 K for guessing their median. Many of the published ones are only upper bounds, and one is disputed. On the old cases, which are no test of the changes, it grew the metal in 19 of the 24 that did (RPBE in 4, and rev-vdW-DF2 in 2 if every adsorbate crowds every other), and wrongly in 3 of the 11 that didn't. It was off by 78 K (16%; +58 K) in 18 lowest reported temperatures of growth, against 47 K for guessing, and by 267 K (50%; +255 K) in 8 of decomposition, or 126 K (24%; +37 K) with graphite, against 86 K. Temperatures outside 50 to 650 °C count as those ends, and without graphite 9 of the 15 precursors didn't decompose below 650 °C. Most of the processes that grew the metal burn the ligands of Ru, Rh or Ir, and none confirms the model's growth from a chloride, or of a silicide or an aluminide. The model also missed our pass mark on published processes for Co, Cu, Ni, Pt, W and four nitrides, with no silicide or aluminide among them. They were listed beforehand, but the model was then changed after runs on closely related cycles, and a few weren't calculated. In rev-vdW-DF2 it grew the metal in 13 of 15 that did (7 if every adsorbate crowds every other, and 4 in RPBE), though two of those were only a Cu precursor's own decomposition. The count stayed at 13 until more of nitrogen's steps were added, which made it 14, but that came after these results had been seen, so the gain is no test. It grew the metal in just 2 of 12 more that had been set aside as poorer tests. It grew a conducting nitride in 2 of 10 that did, and only from 450 °C. Of 28 that gave an oxide, another nitride or nothing, it wrongly grew the conductor in 11 (4 with that crowding), and nothing in 14. With O₂ or O₃ as the only co-reactant, all 12 processes of Co, Cu, Ni and W really gave oxides, but it gave the metal in 7. It was off by a mean 122 K (23% of the absolute temperature; +89 K with its sign) in 11 lowest reported temperatures of growth, most of all on the nitrides, against 79 K for guessing their median. In 11 temperatures of decomposition, many only bounds and none on Cu or Ni, it was off by 264 K (51%; +264 K), or 135 K (26%; +84 K) with graphite, against 66 K. Those figures count as 650 °C the 2 that didn't grow below that, and the 7 that didn't decompose (1 with graphite)."], "members": [{"member": "Mo((CH3)3CN)2(N(CH3)2)2", "note": "None up to 923 K in RPBE. With shared crowding, none. At 550 °C rev-vdW-DF2 favours solid MoC after Mo((CH3)3CN)2(N(CH3)2)2, by 0.26 eV an atom; and MoO2 after H2O, by 0.87 eV an atom. The model keeps such atoms on top, for another dose to remove, so a real film may be less pure, or that solid. The precursor's carbon has no sink in the model's main runs, so any that stays shuts the face, and limits the growth by assumption. A lack of deposition by the precursor alone, or a window's upper end, is therefore no sign that it's stable. In the other limit, if its carbon can also become graphite with no barrier, which may be too easy, the precursor alone first goes on depositing at 550 °C in rev-vdW-DF2. Only bare C atoms and chains become graphite, so any other fragments can jam the face, and delay that by over 100 K. Near or below the simulated amounts of C* and O*, DFT's layers rebuild the face or react, so their saturation is unsure, and a real face may go on reacting.", "r²SCAN+rVV10": 898.0, "optB88-vdW": 848.0}, {"member": "Mo((CH3)3CN)2Cl2", "note": "None up to 923 K in rev-vdW-DF2, r²SCAN+rVV10, optB88-vdW and RPBE. The precursor's carbon has no sink in the model's main runs, so any that stays shuts the face, and limits the growth by assumption. A lack of deposition by the precursor alone, or a window's upper end, is therefore no sign that it's stable. In the other limit, if its carbon can also become graphite with no barrier, which may be too easy, the precursor alone first goes on depositing at 625 °C in rev-vdW-DF2. Only bare C atoms and chains become graphite, so any other fragments can jam the face, and delay that by over 100 K. Near or below the simulated amounts of O*, DFT's layers rebuild the face or react, so their saturation is unsure, and a real face may go on reacting."}, {"member": "Mo(C6H6)(CO)3", "note": "None up to 923 K in rev-vdW-DF2, r²SCAN+rVV10, optB88-vdW and RPBE. In optB88-vdW it may lie at a temperature above 673 K whose equations couldn't be integrated. How much of it would form wasn't calculated. The precursor's carbon has no sink in the model's main runs, so any that stays shuts the face, and limits the growth by assumption. A lack of deposition by the precursor alone, or a window's upper end, is therefore no sign that it's stable. In the other limit, if its carbon can also become graphite with no barrier, which may be too easy, the precursor alone first goes on depositing at 225 °C in rev-vdW-DF2. Only bare C atoms and chains become graphite, so any other fragments can jam the face, and delay that by over 100 K. Growth counts as self-limited at 450 to 500 °C in rev-vdW-DF2; 175 to 450 and 650 °C in RPBE, though it's unlimited at a lower temperature. Only thresholds tell the two apart, so it may still rise in step with the dose. Growth counts as self-limited at 450 to 525 °C in r²SCAN+rVV10, but may not be saturated, since at up to 100 K less the deposit rises steeply with a longer dose. At 275 and 350 °C in r²SCAN+rVV10 the cycles don't settle, but swing, and their mean is given. Such swings need the model's uniform layer, and may not be real. Near or below the simulated amounts of O*, DFT's layers rebuild the face or react, so their saturation is unsure, and a real face may go on reacting."}, {"member": "Mo(C6H6)2", "note": "None up to 923 K in rev-vdW-DF2, r²SCAN+rVV10 and optB88-vdW. Perhaps lower in RPBE. How much of it would form wasn't calculated. The precursor's carbon has no sink in the model's main runs, so any that stays shuts the face, and limits the growth by assumption. A lack of deposition by the precursor alone, or a window's upper end, is therefore no sign that it's stable. In the other limit, if its carbon can also become graphite with no barrier, which may be too easy, the precursor alone first goes on depositing at 150 °C in rev-vdW-DF2. Only bare C atoms and chains become graphite, so any other fragments can jam the face, and delay that by over 100 K. Growth counts as self-limited at 425 to 650 °C in rev-vdW-DF2; 475 to 650 °C in r²SCAN+rVV10; 350 to 650 °C in RPBE, though it's unlimited at a lower temperature. Only thresholds tell the two apart, so it may still rise in step with the dose. Near or below the simulated amounts of O*, DFT's layers rebuild the face or react, so their saturation is unsure, and a real face may go on reacting."}, {"member": "Mo(CH2CHCH2)4", "note": "With shared crowding, none. The cycles already deposit from 648 K in rev-vdW-DF2 (solid MoC), 673 K in r²SCAN+rVV10 (solid MoC), 648 K in optB88-vdW (solid MoC) and 698 K in RPBE (solid Mo2C), and only the favouring of that solid keeps this from counting. How much of it would form wasn't calculated. As the precursor lands, a ligand already lets go of much of its hold on the metal, so its binding includes that, and its first barriers aren't those of the whole molecule. Whether a search finds such a form is partly chance, and can make similar precursors' binding differ by over 2 eV. The precursor's carbon has no sink in the model's main runs, so any that stays shuts the face, and limits the growth by assumption. A lack of deposition by the precursor alone, or a window's upper end, is therefore no sign that it's stable. In the other limit, if its carbon can also become graphite with no barrier, which may be too easy, the precursor alone first goes on depositing at 225 °C in rev-vdW-DF2. Only bare C atoms and chains become graphite, so any other fragments can jam the face, and delay that by over 100 K. Near or below the simulated amounts of O*, DFT's layers rebuild the face or react, so their saturation is unsure, and a real face may go on reacting.", "r²SCAN+rVV10": 748.0, "optB88-vdW": 723.0, "RPBE": 798.0}, {"member": "Mo(CH2CHCH2)Cp(CO)2", "note": "With shared crowding, none. How much of it would form wasn't calculated. As the precursor lands, a ligand already lets go of much of its hold on the metal, so its binding includes that, and its first barriers aren't those of the whole molecule. Whether a search finds such a form is partly chance, and can make similar precursors' binding differ by over 2 eV. The precursor's carbon has no sink in the model's main runs, so any that stays shuts the face, and limits the growth by assumption. A lack of deposition by the precursor alone, or a window's upper end, is therefore no sign that it's stable. In the other limit, if its carbon can also become graphite with no barrier, which may be too easy, the precursor alone first goes on depositing at 525 °C in rev-vdW-DF2. Only bare C atoms and chains become graphite, so any other fragments can jam the face, and delay that by over 100 K. Near or below the simulated amounts of O*, DFT's layers rebuild the face or react, so their saturation is unsure, and a real face may go on reacting.", "r²SCAN+rVV10": 748.0, "optB88-vdW": 723.0, "RPBE": 798.0}, {"member": "Mo(CH2CHCHCH2)3", "note": "With shared crowding, none. How much of it would form wasn't calculated. As the precursor lands, a ligand already lets go of much of its hold on the metal, so its binding includes that, and its first barriers aren't those of the whole molecule. Whether a search finds such a form is partly chance, and can make similar precursors' binding differ by over 2 eV. The precursor's carbon has no sink in the model's main runs, so any that stays shuts the face, and limits the growth by assumption. A lack of deposition by the precursor alone, or a window's upper end, is therefore no sign that it's stable. In the other limit, if its carbon can also become graphite with no barrier, which may be too easy, the precursor alone first goes on depositing at 125 °C in rev-vdW-DF2. Only bare C atoms and chains become graphite, so any other fragments can jam the face, and delay that by over 100 K. Near or below the simulated amounts of O*, DFT's layers rebuild the face or react, so their saturation is unsure, and a real face may go on reacting.", "r²SCAN+rVV10": 748.0, "optB88-vdW": 723.0, "RPBE": 798.0}, {"member": "Mo(CO)6", "note": "None up to 923 K in rev-vdW-DF2, r²SCAN+rVV10, optB88-vdW and RPBE. How much of it would form wasn't calculated. The precursor's carbon has no sink in the model's main runs, so any that stays shuts the face, and limits the growth by assumption. A lack of deposition by the precursor alone, or a window's upper end, is therefore no sign that it's stable. In the other limit, if its carbon can also become graphite with no barrier, which may be too easy, the precursor alone first goes on depositing at 125 °C in rev-vdW-DF2. Only bare C atoms and chains become graphite, so any other fragments can jam the face, and delay that by over 100 K. Near or below the simulated amounts of O*, DFT's layers rebuild the face or react, so their saturation is unsure, and a real face may go on reacting."}, {"member": "Mo(N(CH3)2)4", "note": "None up to 923 K in RPBE. With shared crowding, none. At 525 °C rev-vdW-DF2 favours solid MoC after Mo(N(CH3)2)4, by 0.30 eV an atom; and MoO2 after H2O, by 0.85 eV an atom. The model keeps such atoms on top, for another dose to remove, so a real film may be less pure, or that solid. The precursor's carbon has no sink in the model's main runs, so any that stays shuts the face, and limits the growth by assumption. A lack of deposition by the precursor alone, or a window's upper end, is therefore no sign that it's stable. In the other limit, if its carbon can also become graphite with no barrier, which may be too easy, the precursor alone first goes on depositing at 525 °C in rev-vdW-DF2. Only bare C atoms and chains become graphite, so any other fragments can jam the face, and delay that by over 100 K. Near or below the simulated amounts of O*, DFT's layers rebuild the face or react, so their saturation is unsure, and a real face may go on reacting.", "r²SCAN+rVV10": 848.0, "optB88-vdW": 798.0}, {"member": "Mo(PF3)6", "note": "None up to 923 K in rev-vdW-DF2, r²SCAN+rVV10, optB88-vdW and RPBE. Near or below the simulated amounts of O*, DFT's layers rebuild the face or react, so their saturation is unsure, and a real face may go on reacting."}, {"member": "Mo(PhEt)2", "note": "None up to 923 K in RPBE. With shared crowding, none. How much of it would form wasn't calculated. The precursor's carbon has no sink in the model's main runs, so any that stays shuts the face, and limits the growth by assumption. A lack of deposition by the precursor alone, or a window's upper end, is therefore no sign that it's stable. In the other limit, if its carbon can also become graphite with no barrier, which may be too easy, the precursor alone first goes on depositing at 200 °C in rev-vdW-DF2. Only bare C atoms and chains become graphite, so any other fragments can jam the face, and delay that by over 100 K. Near or below the simulated amounts of O*, DFT's layers rebuild the face or react, so their saturation is unsure, and a real face may go on reacting.", "r²SCAN+rVV10": 748.0, "optB88-vdW": 723.0}, {"member": "Mo(PhMe)2", "note": "None up to 923 K in RPBE. With shared crowding, none. How much of it would form wasn't calculated. The precursor's carbon has no sink in the model's main runs, so any that stays shuts the face, and limits the growth by assumption. A lack of deposition by the precursor alone, or a window's upper end, is therefore no sign that it's stable. In the other limit, if its carbon can also become graphite with no barrier, which may be too easy, the precursor alone first goes on depositing at 100 °C in rev-vdW-DF2. Only bare C atoms and chains become graphite, so any other fragments can jam the face, and delay that by over 100 K. Near or below the simulated amounts of O*, DFT's layers rebuild the face or react, so their saturation is unsure, and a real face may go on reacting.", "r²SCAN+rVV10": 748.0, "optB88-vdW": 723.0}, {"member": "Mo(acac)3", "note": "With shared crowding, none. How much of it would form wasn't calculated. As the precursor lands, a ligand already lets go of much of its hold on the metal, so its binding includes that, and its first barriers aren't those of the whole molecule. Whether a search finds such a form is partly chance, and can make similar precursors' binding differ by over 2 eV. The precursor's carbon has no sink in the model's main runs, so any that stays shuts the face, and limits the growth by assumption. A lack of deposition by the precursor alone, or a window's upper end, is therefore no sign that it's stable. In the other limit, if its carbon can also become graphite with no barrier, which may be too easy, the precursor alone first goes on depositing at 625 °C in rev-vdW-DF2. Only bare C atoms and chains become graphite, so any other fragments can jam the face, and delay that by over 100 K. Near or below the simulated amounts of O*, DFT's layers rebuild the face or react, so their saturation is unsure, and a real face may go on reacting.", "r²SCAN+rVV10": 748.0, "optB88-vdW": 723.0, "RPBE": 773.0}, {"member": "MoBr4", "note": "None up to 923 K in RPBE. The cycles already deposit from 748 K in optB88-vdW (solid MoBr2), and only the favouring of that solid keeps this from counting. How much of it would form wasn't calculated. Up to 400 °C the film is etched as MoOBr3 in only some functionals (350 to 375 °C in RPBE), so that may be their error. Up to 400 °C the film is etched as MoBr3 in only some functionals (400 °C in RPBE), so that may be their error. At 400 °C that gas's vapour pressure is about 1e-4 Pa in rev-vdW-DF2, 1e-5 Pa in r²SCAN+rVV10, 1e-4 Pa in optB88-vdW and 1e8 Pa in RPBE. Near or below the simulated amounts of O*, DFT's layers rebuild the face or react, so their saturation is unsure, and a real face may go on reacting.", "r²SCAN+rVV10": 848.0, "optB88-vdW": 773.0}, {"member": "MoCl4", "note": "None up to 923 K in rev-vdW-DF2, r²SCAN+rVV10, optB88-vdW and RPBE. Up to 400 °C the film is etched as MoOCl3 in only some functionals (350 to 375 °C in RPBE), so that may be their error. Up to 400 °C the film is etched as MoCl3 in only some functionals (400 °C in RPBE), so that may be their error. At 400 °C that gas's vapour pressure is about 1e-3 Pa in rev-vdW-DF2, 1e-4 Pa in r²SCAN+rVV10, 1e-4 Pa in optB88-vdW and 1e8 Pa in RPBE. Near or below the simulated amounts of O*, DFT's layers rebuild the face or react, so their saturation is unsure, and a real face may go on reacting."}, {"member": "MoCl5", "note": "None up to 923 K in rev-vdW-DF2, r²SCAN+rVV10, optB88-vdW and RPBE. MoCl4 leaves as fast as its vapour pressure in the model allows at 50 °C in optB88-vdW. That rate is an upper bound, and the pressure can be several powers of ten off, so any etching, onset or end of growth there is unsure. Up to 400 °C the film is etched as MoCl4 in only some functionals (375 °C in RPBE), so that may be their error. Up to 400 °C the film is etched as MoO2Cl2 in only some functionals (400 °C in RPBE), so that may be their error. Near or below the simulated amounts of O*, DFT's layers rebuild the face or react, so their saturation is unsure, and a real face may go on reacting."}, {"member": "MoCp(CO)2(NO)", "note": "With shared crowding, none. How much of it would form wasn't calculated. The precursor's carbon has no sink in the model's main runs, so any that stays shuts the face, and limits the growth by assumption. A lack of deposition by the precursor alone, or a window's upper end, is therefore no sign that it's stable. In the other limit, if its carbon can also become graphite with no barrier, which may be too easy, the precursor alone first goes on depositing at 575 °C in rev-vdW-DF2. Only bare C atoms and chains become graphite, so any other fragments can jam the face, and delay that by over 100 K. Near or below the simulated amounts of O*, DFT's layers rebuild the face or react, so their saturation is unsure, and a real face may go on reacting.", "r²SCAN+rVV10": 798.0, "optB88-vdW": 748.0, "RPBE": 798.0}, {"member": "MoCp2Cl2", "note": "None up to 923 K in rev-vdW-DF2, r²SCAN+rVV10, optB88-vdW and RPBE. As the precursor lands, a ligand already lets go of much of its hold on the metal, so its binding includes that, and its first barriers aren't those of the whole molecule. Whether a search finds such a form is partly chance, and can make similar precursors' binding differ by over 2 eV. The precursor's carbon has no sink in the model's main runs, so any that stays shuts the face, and limits the growth by assumption. A lack of deposition by the precursor alone, or a window's upper end, is therefore no sign that it's stable. In the other limit, if its carbon can also become graphite with no barrier, which may be too easy, the precursor alone first goes on depositing at 400 °C in rev-vdW-DF2. Only bare C atoms and chains become graphite, so any other fragments can jam the face, and delay that by over 100 K. Near or below the simulated amounts of O*, DFT's layers rebuild the face or react, so their saturation is unsure, and a real face may go on reacting."}, {"member": "MoF5", "note": "None up to 923 K in rev-vdW-DF2, r²SCAN+rVV10, optB88-vdW and RPBE. MoF4 leaves as fast as its vapour pressure in the model allows at 100 °C in rev-vdW-DF2; 175 to 225 °C in r²SCAN+rVV10; 150 to 175 °C in optB88-vdW. That rate is an upper bound, and the pressure can be several powers of ten off, so any etching, onset or end of growth there is unsure. Up to 400 °C the film is etched as MoF4 in only some functionals (325 °C in RPBE), so that may be their error. Near or below the simulated amounts of O*, DFT's layers rebuild the face or react, so their saturation is unsure, and a real face may go on reacting."}, {"member": "MoF6", "note": "None up to 923 K in rev-vdW-DF2, r²SCAN+rVV10, optB88-vdW and RPBE. Near or below the simulated amounts of O*, DFT's layers rebuild the face or react, so their saturation is unsure, and a real face may go on reacting."}, {"member": "MoH2(EtCp)2", "note": "None up to 923 K in RPBE. With shared crowding, none. The cycles already deposit from 648 K in rev-vdW-DF2 (solid MoC), 673 K in r²SCAN+rVV10 (solid MoC), 648 K in optB88-vdW (solid MoC) and 398 K in RPBE (solid Mo2C), and only the favouring of that solid keeps this from counting. How much of it would form wasn't calculated. As the precursor lands, a ligand already lets go of much of its hold on the metal, so its binding includes that, and its first barriers aren't those of the whole molecule. Whether a search finds such a form is partly chance, and can make similar precursors' binding differ by over 2 eV. The precursor's carbon has no sink in the model's main runs, so any that stays shuts the face, and limits the growth by assumption. A lack of deposition by the precursor alone, or a window's upper end, is therefore no sign that it's stable. In the other limit, if its carbon can also become graphite with no barrier, which may be too easy, the precursor alone first goes on depositing at 200 °C in rev-vdW-DF2. Only bare C atoms and chains become graphite, so any other fragments can jam the face, and delay that by over 100 K. Growth counts as self-limited at 350 to 400 °C in RPBE, though it's unlimited at a lower temperature. Only thresholds tell the two apart, so it may still rise in step with the dose. Near or below the simulated amounts of O*, DFT's layers rebuild the face or react, so their saturation is unsure, and a real face may go on reacting.", "r²SCAN+rVV10": 773.0, "optB88-vdW": 723.0}, {"member": "MoH2Cp2", "note": "With shared crowding, none. The cycles already deposit from 648 K in rev-vdW-DF2 (solid MoC), 673 K in r²SCAN+rVV10 (solid MoC), 648 K in optB88-vdW (solid MoC) and 698 K in RPBE (solid Mo2C), and only the favouring of that solid keeps this from counting. How much of it would form wasn't calculated. As the precursor lands, a ligand already lets go of much of its hold on the metal, so its binding includes that, and its first barriers aren't those of the whole molecule. Whether a search finds such a form is partly chance, and can make similar precursors' binding differ by over 2 eV. The precursor's carbon has no sink in the model's main runs, so any that stays shuts the face, and limits the growth by assumption. A lack of deposition by the precursor alone, or a window's upper end, is therefore no sign that it's stable. In the other limit, if its carbon can also become graphite with no barrier, which may be too easy, the precursor alone first goes on depositing at 75 °C in rev-vdW-DF2. Only bare C atoms and chains become graphite, so any other fragments can jam the face, and delay that by over 100 K. Near or below the simulated amounts of O*, DFT's layers rebuild the face or react, so their saturation is unsure, and a real face may go on reacting.", "r²SCAN+rVV10": 748.0, "optB88-vdW": 723.0, "RPBE": 798.0}, {"member": "MoHCp(CO)3", "note": "With shared crowding, none. How much of it would form wasn't calculated. The precursor's carbon has no sink in the model's main runs, so any that stays shuts the face, and limits the growth by assumption. A lack of deposition by the precursor alone, or a window's upper end, is therefore no sign that it's stable. In the other limit, if its carbon can also become graphite with no barrier, which may be too easy, the precursor alone first goes on depositing at 250 °C in rev-vdW-DF2. Only bare C atoms and chains become graphite, so any other fragments can jam the face, and delay that by over 100 K. Near or below the simulated amounts of O*, DFT's layers rebuild the face or react, so their saturation is unsure, and a real face may go on reacting.", "r²SCAN+rVV10": 748.0, "optB88-vdW": 723.0, "RPBE": 823.0}, {"member": "MoI4", "note": "None up to 923 K in rev-vdW-DF2, r²SCAN+rVV10 and optB88-vdW. With shared crowding, 523 K. MoI3 leaves as fast as its vapour pressure in the model allows at 400 to 425 °C in rev-vdW-DF2; 425 to 525 °C in r²SCAN+rVV10; 425 to 450 °C in optB88-vdW. That rate is an upper bound, and the pressure can be several powers of ten off, so any etching, onset or end of growth there is unsure. In rev-vdW-DF2 MoI4's dose is over 10,000 times its vapour pressure at 50 to 75 °C, so it would probably just condense there. The model doesn't let it, so any growth there may be false. Near or below the simulated amounts of O*, DFT's layers rebuild the face or react, so their saturation is unsure, and a real face may go on reacting.", "RPBE": 448.0}, {"member": "MoO2(acac)2", "note": "None up to 923 K in rev-vdW-DF2, r²SCAN+rVV10, optB88-vdW and RPBE. The precursor's carbon has no sink in the model's main runs, so any that stays shuts the face, and limits the growth by assumption. A lack of deposition by the precursor alone, or a window's upper end, is therefore no sign that it's stable. In the other limit, if its carbon can also become graphite with no barrier, which may be too easy, the precursor alone first goes on depositing at 625 °C in rev-vdW-DF2. Only bare C atoms and chains become graphite, so any other fragments can jam the face, and delay that by over 100 K. Near or below the simulated amounts of O*, DFT's layers rebuild the face or react, so their saturation is unsure, and a real face may go on reacting."}, {"member": "MoO2Br2", "note": "None up to 923 K in rev-vdW-DF2, r²SCAN+rVV10, optB88-vdW and RPBE. Near or below the simulated amounts of O*, DFT's layers rebuild the face or react, so their saturation is unsure, and a real face may go on reacting."}, {"member": "MoO2Cl2", "note": "None up to 923 K in rev-vdW-DF2, r²SCAN+rVV10, optB88-vdW and RPBE. Near or below the simulated amounts of O*, DFT's layers rebuild the face or react, so their saturation is unsure, and a real face may go on reacting."}, {"member": "MoO2F2", "note": "None up to 923 K in rev-vdW-DF2, r²SCAN+rVV10, optB88-vdW and RPBE. Near or below the simulated amounts of O*, DFT's layers rebuild the face or react, so their saturation is unsure, and a real face may go on reacting."}, {"member": "MoO2I2", "note": "None up to 923 K in rev-vdW-DF2, r²SCAN+rVV10, optB88-vdW and RPBE. In rev-vdW-DF2 MoO2I2's dose is over 10,000 times its vapour pressure at 50 to 75 °C, so it would probably just condense there. The model doesn't let it, so any growth there may be false. Near or below the simulated amounts of O*, DFT's layers rebuild the face or react, so their saturation is unsure, and a real face may go on reacting."}, {"member": "MoOCl3", "note": "None up to 923 K in rev-vdW-DF2, r²SCAN+rVV10, optB88-vdW and RPBE. MoCl3 or MoCl4 or MoOCl2 leaves as fast as its vapour pressure in the model allows at 50 to 150 and 350 to 375 °C in optB88-vdW. That rate is an upper bound, and the pressure can be several powers of ten off, so any etching, onset or end of growth there is unsure. Up to 400 °C the film is etched as MoO2Cl2 in only some functionals (350 to 400 °C in RPBE), so that may be their error. Near or below the simulated amounts of O*, DFT's layers rebuild the face or react, so their saturation is unsure, and a real face may go on reacting."}, {"member": "MoOCl4", "note": "None up to 923 K in rev-vdW-DF2, r²SCAN+rVV10, optB88-vdW and RPBE. Near or below the simulated amounts of O*, DFT's layers rebuild the face or react, so their saturation is unsure, and a real face may go on reacting."}, {"member": "MoOF4", "note": "None up to 923 K in rev-vdW-DF2, r²SCAN+rVV10, optB88-vdW and RPBE. Near or below the simulated amounts of O*, DFT's layers rebuild the face or react, so their saturation is unsure, and a real face may go on reacting."}]}, {"quantity": "the lowest temperature at which the precursor by itself goes on depositing its metal, or a carbide, nitride, oxide or phosphide of it, in K", "methods_and_checks": ["Our own mean-field simulations of thermal ALD on one face of the film, every 25 °C from 50 to 650 °C, with rate constants from plane-wave DFT: rev-vdW-DF2's structures and vibrations, and each functional's single points. Doses are 10 Pa of the precursor for 2 s and 100 Pa of each co-reactant for 10 s. optB88-vdW is close kin to rev-vdW-DF2, and RPBE has no dispersion, which can give a molecule a false barrier to landing. The model has only the film's own surface and buries free carbon only where a quantity says so, so it can miss the decomposition that ends a real window. It assumes that by-products never return, so that an uphill cycle can run, that a dose of Si or B limits itself, and that just one layer of a compound film can react in a cycle, and mixes freely. It also assumes that H and a co-reactant's own species don't crowd the precursor's, though in DFT's layers they do. Many windows rest on that, so a note gives rev-vdW-DF2's value with shared crowding where it differs. Each cycle has its own list of steps, whose choice can change a carbon-bearing precursor's growth hundreds of times, and decide whether there is any. A full layer can jam, since a step's products need their whole size in it, which can give a false lack of growth. Growth can be very sensitive to those sizes: making one residue 7% smaller cut one cycle's a hundredfold, and giving fragments that differ only in H their own sizes, in place of one, moved some onsets by over 200 K, in several functionals alike. Growth counts as the film's where it's near its composition, the precursor doesn't go on depositing with its residues, and no one foreign solid stays favoured, with over one atom a nm² of its foreign elements on the face, through all the doses (in unlimited growth, the precursor's) of the last cycle, or of most of the last ones where they swing. One usually is after some dose, so a real film may be impure. Growth doesn't count as self-limited where a longer dose of the precursor, or of a co-reactant with Al or Zn, was found to raise the deposit steeply, to several layers. All four functionals put every checked deposition from a halide, a carbonyl or RuO4 too far uphill, by about half of its enthalpy's mean size, so a lack of growth, or etching, may be false even where they agree. This model missed our pass mark against published processes (70% of each outcome right, and temperatures within 50 K, better than guessing their median and 75% in order). So did an earlier version, whose cases guided its changes. It ran at its own doses, on flat faces, and is fitted to no case, but wasn't built blind to any. Growth counted, self-limited or not, at any temperature that the paper tried, unless one foreign solid stayed favoured. The figures are rev-vdW-DF2's. Its new cases are too few for a pass. Of 6 processes that grew the metal, it grew it in 3, but all of those are just old cases with one more dose. In 6 that grew an oxide or a nitride, it grew no metal, but nothing else either. For 7 precursors, its temperatures of decomposition were a mean 219 K from the published ones (42% of the absolute temperature; +162 K with its sign), or 120 K (23%; +40 K) if their carbon can become graphite, against 85 K for guessing their median. Many of the published ones are only upper bounds, and one is disputed. On the old cases, which are no test of the changes, it grew the metal in 19 of the 24 that did (RPBE in 4, and rev-vdW-DF2 in 2 if every adsorbate crowds every other), and wrongly in 3 of the 11 that didn't. It was off by 78 K (16%; +58 K) in 18 lowest reported temperatures of growth, against 47 K for guessing, and by 267 K (50%; +255 K) in 8 of decomposition, or 126 K (24%; +37 K) with graphite, against 86 K. Temperatures outside 50 to 650 °C count as those ends, and without graphite 9 of the 15 precursors didn't decompose below 650 °C. Most of the processes that grew the metal burn the ligands of Ru, Rh or Ir, and none confirms the model's growth from a chloride, or of a silicide or an aluminide. The model also missed our pass mark on published processes for Co, Cu, Ni, Pt, W and four nitrides, with no silicide or aluminide among them. They were listed beforehand, but the model was then changed after runs on closely related cycles, and a few weren't calculated. In rev-vdW-DF2 it grew the metal in 13 of 15 that did (7 if every adsorbate crowds every other, and 4 in RPBE), though two of those were only a Cu precursor's own decomposition. The count stayed at 13 until more of nitrogen's steps were added, which made it 14, but that came after these results had been seen, so the gain is no test. It grew the metal in just 2 of 12 more that had been set aside as poorer tests. It grew a conducting nitride in 2 of 10 that did, and only from 450 °C. Of 28 that gave an oxide, another nitride or nothing, it wrongly grew the conductor in 11 (4 with that crowding), and nothing in 14. With O₂ or O₃ as the only co-reactant, all 12 processes of Co, Cu, Ni and W really gave oxides, but it gave the metal in 7. It was off by a mean 122 K (23% of the absolute temperature; +89 K with its sign) in 11 lowest reported temperatures of growth, most of all on the nitrides, against 79 K for guessing their median. In 11 temperatures of decomposition, many only bounds and none on Cu or Ni, it was off by 264 K (51%; +264 K), or 135 K (26%; +84 K) with graphite, against 66 K. Those figures count as 650 °C the 2 that didn't grow below that, and the 7 that didn't decompose (1 with graphite)."], "members": [{"member": "Mo((CH3)3CN)2(N(CH3)2)2", "note": "No temperature can be given in rev-vdW-DF2, r²SCAN+rVV10, optB88-vdW and RPBE. The precursor's carbon has no sink in the model's main runs, so any that stays shuts the face, and limits the growth by assumption. A lack of deposition by the precursor alone, or a window's upper end, is therefore no sign that it's stable. In the other limit, if its carbon can also become graphite with no barrier, which may be too easy, the precursor alone first goes on depositing at 550 °C in rev-vdW-DF2. Only bare C atoms and chains become graphite, so any other fragments can jam the face, and delay that by over 100 K. Near or below the simulated amounts of C*, DFT's layers rebuild the face or react, so their saturation is unsure, and a real face may go on reacting."}, {"member": "Mo((CH3)3CN)2Cl2", "note": "No temperature can be given in rev-vdW-DF2, r²SCAN+rVV10, optB88-vdW and RPBE. The precursor's carbon has no sink in the model's main runs, so any that stays shuts the face, and limits the growth by assumption. A lack of deposition by the precursor alone, or a window's upper end, is therefore no sign that it's stable. In the other limit, if its carbon can also become graphite with no barrier, which may be too easy, the precursor alone first goes on depositing at 625 °C in rev-vdW-DF2. Only bare C atoms and chains become graphite, so any other fragments can jam the face, and delay that by over 100 K."}, {"member": "Mo(C6H6)(CO)3", "note": "The precursor's carbon has no sink in the model's main runs, so any that stays shuts the face, and limits the growth by assumption. A lack of deposition by the precursor alone, or a window's upper end, is therefore no sign that it's stable. In the other limit, if its carbon can also become graphite with no barrier, which may be too easy, the precursor alone first goes on depositing at 225 °C in rev-vdW-DF2. Only bare C atoms and chains become graphite, so any other fragments can jam the face, and delay that by over 100 K. Near or below the simulated amounts of O*, DFT's layers rebuild the face or react, so their saturation is unsure, and a real face may go on reacting.", "rev-vdW-DF2": 648.0, "optB88-vdW": 523.0, "RPBE": 398.0}, {"member": "Mo(C6H6)2", "note": "Perhaps lower in RPBE. The precursor's carbon has no sink in the model's main runs, so any that stays shuts the face, and limits the growth by assumption. A lack of deposition by the precursor alone, or a window's upper end, is therefore no sign that it's stable. In the other limit, if its carbon can also become graphite with no barrier, which may be too easy, the precursor alone first goes on depositing at 150 °C in rev-vdW-DF2. Only bare C atoms and chains become graphite, so any other fragments can jam the face, and delay that by over 100 K."}, {"member": "Mo(CH2CHCH2)4", "note": "No temperature can be given in rev-vdW-DF2, r²SCAN+rVV10, optB88-vdW and RPBE. As the precursor lands, a ligand already lets go of much of its hold on the metal, so its binding includes that, and its first barriers aren't those of the whole molecule. Whether a search finds such a form is partly chance, and can make similar precursors' binding differ by over 2 eV. The precursor's carbon has no sink in the model's main runs, so any that stays shuts the face, and limits the growth by assumption. A lack of deposition by the precursor alone, or a window's upper end, is therefore no sign that it's stable. In the other limit, if its carbon can also become graphite with no barrier, which may be too easy, the precursor alone first goes on depositing at 225 °C in rev-vdW-DF2. Only bare C atoms and chains become graphite, so any other fragments can jam the face, and delay that by over 100 K."}, {"member": "Mo(CH2CHCH2)Cp(CO)2", "note": "No temperature can be given in rev-vdW-DF2, r²SCAN+rVV10, optB88-vdW and RPBE. As the precursor lands, a ligand already lets go of much of its hold on the metal, so its binding includes that, and its first barriers aren't those of the whole molecule. Whether a search finds such a form is partly chance, and can make similar precursors' binding differ by over 2 eV. The precursor's carbon has no sink in the model's main runs, so any that stays shuts the face, and limits the growth by assumption. A lack of deposition by the precursor alone, or a window's upper end, is therefore no sign that it's stable. In the other limit, if its carbon can also become graphite with no barrier, which may be too easy, the precursor alone first goes on depositing at 525 °C in rev-vdW-DF2. Only bare C atoms and chains become graphite, so any other fragments can jam the face, and delay that by over 100 K. Near or below the simulated amounts of O*, DFT's layers rebuild the face or react, so their saturation is unsure, and a real face may go on reacting."}, {"member": "Mo(CH2CHCHCH2)3", "note": "No temperature can be given in rev-vdW-DF2, r²SCAN+rVV10, optB88-vdW and RPBE. As the precursor lands, a ligand already lets go of much of its hold on the metal, so its binding includes that, and its first barriers aren't those of the whole molecule. Whether a search finds such a form is partly chance, and can make similar precursors' binding differ by over 2 eV. The precursor's carbon has no sink in the model's main runs, so any that stays shuts the face, and limits the growth by assumption. A lack of deposition by the precursor alone, or a window's upper end, is therefore no sign that it's stable. In the other limit, if its carbon can also become graphite with no barrier, which may be too easy, the precursor alone first goes on depositing at 125 °C in rev-vdW-DF2. Only bare C atoms and chains become graphite, so any other fragments can jam the face, and delay that by over 100 K."}, {"member": "Mo(CO)6", "note": "Perhaps lower in RPBE. The precursor's carbon has no sink in the model's main runs, so any that stays shuts the face, and limits the growth by assumption. A lack of deposition by the precursor alone, or a window's upper end, is therefore no sign that it's stable. In the other limit, if its carbon can also become graphite with no barrier, which may be too easy, the precursor alone first goes on depositing at 125 °C in rev-vdW-DF2. Only bare C atoms and chains become graphite, so any other fragments can jam the face, and delay that by over 100 K. Near or below the simulated amounts of O*, DFT's layers rebuild the face or react, so their saturation is unsure, and a real face may go on reacting.", "rev-vdW-DF2": 398.0, "r²SCAN+rVV10": 423.0, "optB88-vdW": 398.0}, {"member": "Mo(N(CH3)2)4", "note": "No temperature can be given in rev-vdW-DF2, r²SCAN+rVV10, optB88-vdW and RPBE. The precursor's carbon has no sink in the model's main runs, so any that stays shuts the face, and limits the growth by assumption. A lack of deposition by the precursor alone, or a window's upper end, is therefore no sign that it's stable. In the other limit, if its carbon can also become graphite with no barrier, which may be too easy, the precursor alone first goes on depositing at 525 °C in rev-vdW-DF2. Only bare C atoms and chains become graphite, so any other fragments can jam the face, and delay that by over 100 K."}, {"member": "Mo(PF3)6", "note": "None up to 923 K in rev-vdW-DF2, r²SCAN+rVV10, optB88-vdW and RPBE."}, {"member": "Mo(PhEt)2", "note": "No temperature can be given in r²SCAN+rVV10 and RPBE. With shared crowding, 873 K. The precursor's carbon has no sink in the model's main runs, so any that stays shuts the face, and limits the growth by assumption. A lack of deposition by the precursor alone, or a window's upper end, is therefore no sign that it's stable. In the other limit, if its carbon can also become graphite with no barrier, which may be too easy, the precursor alone first goes on depositing at 200 °C in rev-vdW-DF2. Only bare C atoms and chains become graphite, so any other fragments can jam the face, and delay that by over 100 K.", "rev-vdW-DF2": 923.0, "optB88-vdW": 898.0}, {"member": "Mo(PhMe)2", "note": "No temperature can be given in rev-vdW-DF2, r²SCAN+rVV10, optB88-vdW and RPBE. The precursor's carbon has no sink in the model's main runs, so any that stays shuts the face, and limits the growth by assumption. A lack of deposition by the precursor alone, or a window's upper end, is therefore no sign that it's stable. In the other limit, if its carbon can also become graphite with no barrier, which may be too easy, the precursor alone first goes on depositing at 100 °C in rev-vdW-DF2. Only bare C atoms and chains become graphite, so any other fragments can jam the face, and delay that by over 100 K."}, {"member": "Mo(acac)3", "note": "No temperature can be given in rev-vdW-DF2, r²SCAN+rVV10, optB88-vdW and RPBE. As the precursor lands, a ligand already lets go of much of its hold on the metal, so its binding includes that, and its first barriers aren't those of the whole molecule. Whether a search finds such a form is partly chance, and can make similar precursors' binding differ by over 2 eV. The precursor's carbon has no sink in the model's main runs, so any that stays shuts the face, and limits the growth by assumption. A lack of deposition by the precursor alone, or a window's upper end, is therefore no sign that it's stable. In the other limit, if its carbon can also become graphite with no barrier, which may be too easy, the precursor alone first goes on depositing at 625 °C in rev-vdW-DF2. Only bare C atoms and chains become graphite, so any other fragments can jam the face, and delay that by over 100 K. Near or below the simulated amounts of O*, DFT's layers rebuild the face or react, so their saturation is unsure, and a real face may go on reacting."}, {"member": "MoBr4", "note": "None up to 923 K in RPBE.", "rev-vdW-DF2": 723.0, "r²SCAN+rVV10": 823.0, "optB88-vdW": 748.0}, {"member": "MoCl4", "note": "None up to 923 K in rev-vdW-DF2, r²SCAN+rVV10, optB88-vdW and RPBE."}, {"member": "MoCl5", "note": "None up to 923 K in rev-vdW-DF2, r²SCAN+rVV10, optB88-vdW and RPBE. MoCl4 leaves as fast as its vapour pressure in the model allows at 50 °C in optB88-vdW. That rate is an upper bound, and the pressure can be several powers of ten off, so any etching, onset or end of growth there is unsure."}, {"member": "MoCp(CO)2(NO)", "note": "No temperature can be given in rev-vdW-DF2, r²SCAN+rVV10, optB88-vdW and RPBE. The precursor's carbon has no sink in the model's main runs, so any that stays shuts the face, and limits the growth by assumption. A lack of deposition by the precursor alone, or a window's upper end, is therefore no sign that it's stable. In the other limit, if its carbon can also become graphite with no barrier, which may be too easy, the precursor alone first goes on depositing at 575 °C in rev-vdW-DF2. Only bare C atoms and chains become graphite, so any other fragments can jam the face, and delay that by over 100 K. Near or below the simulated amounts of O*, DFT's layers rebuild the face or react, so their saturation is unsure, and a real face may go on reacting."}, {"member": "MoCp2Cl2", "note": "No temperature can be given in rev-vdW-DF2, r²SCAN+rVV10, optB88-vdW and RPBE. As the precursor lands, a ligand already lets go of much of its hold on the metal, so its binding includes that, and its first barriers aren't those of the whole molecule. Whether a search finds such a form is partly chance, and can make similar precursors' binding differ by over 2 eV. The precursor's carbon has no sink in the model's main runs, so any that stays shuts the face, and limits the growth by assumption. A lack of deposition by the precursor alone, or a window's upper end, is therefore no sign that it's stable. In the other limit, if its carbon can also become graphite with no barrier, which may be too easy, the precursor alone first goes on depositing at 400 °C in rev-vdW-DF2. Only bare C atoms and chains become graphite, so any other fragments can jam the face, and delay that by over 100 K."}, {"member": "MoF5", "note": "None up to 923 K in rev-vdW-DF2 and RPBE. MoF4 leaves as fast as its vapour pressure in the model allows at 100 °C in rev-vdW-DF2; 175 to 225 °C in r²SCAN+rVV10; 150 to 175 °C in optB88-vdW. That rate is an upper bound, and the pressure can be several powers of ten off, so any etching, onset or end of growth there is unsure.", "r²SCAN+rVV10": 448.0, "optB88-vdW": 423.0}, {"member": "MoF6", "note": "None up to 923 K in rev-vdW-DF2, r²SCAN+rVV10, optB88-vdW and RPBE."}, {"member": "MoH2(EtCp)2", "note": "No temperature can be given in rev-vdW-DF2, r²SCAN+rVV10 and optB88-vdW. As the precursor lands, a ligand already lets go of much of its hold on the metal, so its binding includes that, and its first barriers aren't those of the whole molecule. Whether a search finds such a form is partly chance, and can make similar precursors' binding differ by over 2 eV. The precursor's carbon has no sink in the model's main runs, so any that stays shuts the face, and limits the growth by assumption. A lack of deposition by the precursor alone, or a window's upper end, is therefore no sign that it's stable. In the other limit, if its carbon can also become graphite with no barrier, which may be too easy, the precursor alone first goes on depositing at 200 °C in rev-vdW-DF2. Only bare C atoms and chains become graphite, so any other fragments can jam the face, and delay that by over 100 K.", "RPBE": 398.0}, {"member": "MoH2Cp2", "note": "No temperature can be given in rev-vdW-DF2, r²SCAN+rVV10, optB88-vdW and RPBE. As the precursor lands, a ligand already lets go of much of its hold on the metal, so its binding includes that, and its first barriers aren't those of the whole molecule. Whether a search finds such a form is partly chance, and can make similar precursors' binding differ by over 2 eV. The precursor's carbon has no sink in the model's main runs, so any that stays shuts the face, and limits the growth by assumption. A lack of deposition by the precursor alone, or a window's upper end, is therefore no sign that it's stable. In the other limit, if its carbon can also become graphite with no barrier, which may be too easy, the precursor alone first goes on depositing at 75 °C in rev-vdW-DF2. Only bare C atoms and chains become graphite, so any other fragments can jam the face, and delay that by over 100 K."}, {"member": "MoHCp(CO)3", "note": "No temperature can be given in rev-vdW-DF2, r²SCAN+rVV10 and optB88-vdW. The precursor's carbon has no sink in the model's main runs, so any that stays shuts the face, and limits the growth by assumption. A lack of deposition by the precursor alone, or a window's upper end, is therefore no sign that it's stable. In the other limit, if its carbon can also become graphite with no barrier, which may be too easy, the precursor alone first goes on depositing at 250 °C in rev-vdW-DF2. Only bare C atoms and chains become graphite, so any other fragments can jam the face, and delay that by over 100 K. Near or below the simulated amounts of O*, DFT's layers rebuild the face or react, so their saturation is unsure, and a real face may go on reacting.", "RPBE": 523.0}, {"member": "MoI4", "note": "MoI3 leaves as fast as its vapour pressure in the model allows at 400 to 425 °C in rev-vdW-DF2; 425 to 525 °C in r²SCAN+rVV10; 425 to 450 °C in optB88-vdW. That rate is an upper bound, and the pressure can be several powers of ten off, so any etching, onset or end of growth there is unsure. In rev-vdW-DF2 MoI4's dose is over 10,000 times its vapour pressure at 50 to 75 °C, so it would probably just condense there. The model doesn't let it, so any growth there may be false.", "rev-vdW-DF2": 523.0, "optB88-vdW": 548.0, "RPBE": 448.0}, {"member": "MoO2(acac)2", "note": "No temperature can be given in rev-vdW-DF2, r²SCAN+rVV10, optB88-vdW and RPBE. The precursor's carbon has no sink in the model's main runs, so any that stays shuts the face, and limits the growth by assumption. A lack of deposition by the precursor alone, or a window's upper end, is therefore no sign that it's stable. In the other limit, if its carbon can also become graphite with no barrier, which may be too easy, the precursor alone first goes on depositing at 625 °C in rev-vdW-DF2. Only bare C atoms and chains become graphite, so any other fragments can jam the face, and delay that by over 100 K. Near or below the simulated amounts of O*, DFT's layers rebuild the face or react, so their saturation is unsure, and a real face may go on reacting."}, {"member": "MoO2Br2", "note": "None up to 923 K in rev-vdW-DF2, r²SCAN+rVV10, optB88-vdW and RPBE. Near or below the simulated amounts of O*, DFT's layers rebuild the face or react, so their saturation is unsure, and a real face may go on reacting."}, {"member": "MoO2Cl2", "note": "None up to 923 K in rev-vdW-DF2, r²SCAN+rVV10, optB88-vdW and RPBE. Near or below the simulated amounts of O*, DFT's layers rebuild the face or react, so their saturation is unsure, and a real face may go on reacting."}, {"member": "MoO2F2", "note": "None up to 923 K in rev-vdW-DF2, r²SCAN+rVV10, optB88-vdW and RPBE. Near or below the simulated amounts of O*, DFT's layers rebuild the face or react, so their saturation is unsure, and a real face may go on reacting."}, {"member": "MoO2I2", "note": "None up to 923 K in rev-vdW-DF2, r²SCAN+rVV10, optB88-vdW and RPBE. In rev-vdW-DF2 MoO2I2's dose is over 10,000 times its vapour pressure at 50 to 75 °C, so it would probably just condense there. The model doesn't let it, so any growth there may be false. Near or below the simulated amounts of O*, DFT's layers rebuild the face or react, so their saturation is unsure, and a real face may go on reacting."}, {"member": "MoOCl3", "note": "None up to 923 K in r²SCAN+rVV10, optB88-vdW and RPBE. MoCl3 or MoCl4 or MoOCl2 leaves as fast as its vapour pressure in the model allows at 50 to 150 and 350 to 375 °C in optB88-vdW. That rate is an upper bound, and the pressure can be several powers of ten off, so any etching, onset or end of growth there is unsure. Near or below the simulated amounts of O*, DFT's layers rebuild the face or react, so their saturation is unsure, and a real face may go on reacting.", "rev-vdW-DF2": 648.0}, {"member": "MoOCl4", "note": "None up to 923 K in rev-vdW-DF2, r²SCAN+rVV10, optB88-vdW and RPBE. Near or below the simulated amounts of O*, DFT's layers rebuild the face or react, so their saturation is unsure, and a real face may go on reacting."}, {"member": "MoOF4", "note": "None up to 923 K in rev-vdW-DF2, r²SCAN+rVV10, optB88-vdW and RPBE. Near or below the simulated amounts of O*, DFT's layers rebuild the face or react, so their saturation is unsure, and a real face may go on reacting."}]}, {"quantity": "the lowest temperature at which one dose of the precursor by itself leaves a C atom a nm² in broken ligands, in K", "methods_and_checks": ["Our own mean-field simulations of thermal ALD on one face of the film, every 25 °C from 50 to 650 °C, with rate constants from plane-wave DFT: rev-vdW-DF2's structures and vibrations, and each functional's single points. Doses are 10 Pa of the precursor for 2 s and 100 Pa of each co-reactant for 10 s. optB88-vdW is close kin to rev-vdW-DF2, and RPBE has no dispersion, which can give a molecule a false barrier to landing. The model has only the film's own surface and buries free carbon only where a quantity says so, so it can miss the decomposition that ends a real window. It assumes that by-products never return, so that an uphill cycle can run, that a dose of Si or B limits itself, and that just one layer of a compound film can react in a cycle, and mixes freely. It also assumes that H and a co-reactant's own species don't crowd the precursor's, though in DFT's layers they do. Many windows rest on that, so a note gives rev-vdW-DF2's value with shared crowding where it differs. Each cycle has its own list of steps, whose choice can change a carbon-bearing precursor's growth hundreds of times, and decide whether there is any. A full layer can jam, since a step's products need their whole size in it, which can give a false lack of growth. Growth can be very sensitive to those sizes: making one residue 7% smaller cut one cycle's a hundredfold, and giving fragments that differ only in H their own sizes, in place of one, moved some onsets by over 200 K, in several functionals alike. Growth counts as the film's where it's near its composition, the precursor doesn't go on depositing with its residues, and no one foreign solid stays favoured, with over one atom a nm² of its foreign elements on the face, through all the doses (in unlimited growth, the precursor's) of the last cycle, or of most of the last ones where they swing. One usually is after some dose, so a real film may be impure. Growth doesn't count as self-limited where a longer dose of the precursor, or of a co-reactant with Al or Zn, was found to raise the deposit steeply, to several layers. All four functionals put every checked deposition from a halide, a carbonyl or RuO4 too far uphill, by about half of its enthalpy's mean size, so a lack of growth, or etching, may be false even where they agree. This model missed our pass mark against published processes (70% of each outcome right, and temperatures within 50 K, better than guessing their median and 75% in order). So did an earlier version, whose cases guided its changes. It ran at its own doses, on flat faces, and is fitted to no case, but wasn't built blind to any. Growth counted, self-limited or not, at any temperature that the paper tried, unless one foreign solid stayed favoured. The figures are rev-vdW-DF2's. Its new cases are too few for a pass. Of 6 processes that grew the metal, it grew it in 3, but all of those are just old cases with one more dose. In 6 that grew an oxide or a nitride, it grew no metal, but nothing else either. For 7 precursors, its temperatures of decomposition were a mean 219 K from the published ones (42% of the absolute temperature; +162 K with its sign), or 120 K (23%; +40 K) if their carbon can become graphite, against 85 K for guessing their median. Many of the published ones are only upper bounds, and one is disputed. On the old cases, which are no test of the changes, it grew the metal in 19 of the 24 that did (RPBE in 4, and rev-vdW-DF2 in 2 if every adsorbate crowds every other), and wrongly in 3 of the 11 that didn't. It was off by 78 K (16%; +58 K) in 18 lowest reported temperatures of growth, against 47 K for guessing, and by 267 K (50%; +255 K) in 8 of decomposition, or 126 K (24%; +37 K) with graphite, against 86 K. Temperatures outside 50 to 650 °C count as those ends, and without graphite 9 of the 15 precursors didn't decompose below 650 °C. Most of the processes that grew the metal burn the ligands of Ru, Rh or Ir, and none confirms the model's growth from a chloride, or of a silicide or an aluminide. The model also missed our pass mark on published processes for Co, Cu, Ni, Pt, W and four nitrides, with no silicide or aluminide among them. They were listed beforehand, but the model was then changed after runs on closely related cycles, and a few weren't calculated. In rev-vdW-DF2 it grew the metal in 13 of 15 that did (7 if every adsorbate crowds every other, and 4 in RPBE), though two of those were only a Cu precursor's own decomposition. The count stayed at 13 until more of nitrogen's steps were added, which made it 14, but that came after these results had been seen, so the gain is no test. It grew the metal in just 2 of 12 more that had been set aside as poorer tests. It grew a conducting nitride in 2 of 10 that did, and only from 450 °C. Of 28 that gave an oxide, another nitride or nothing, it wrongly grew the conductor in 11 (4 with that crowding), and nothing in 14. With O₂ or O₃ as the only co-reactant, all 12 processes of Co, Cu, Ni and W really gave oxides, but it gave the metal in 7. It was off by a mean 122 K (23% of the absolute temperature; +89 K with its sign) in 11 lowest reported temperatures of growth, most of all on the nitrides, against 79 K for guessing their median. In 11 temperatures of decomposition, many only bounds and none on Cu or Ni, it was off by 264 K (51%; +264 K), or 135 K (26%; +84 K) with graphite, against 66 K. Those figures count as 650 °C the 2 that didn't grow below that, and the 7 that didn't decompose (1 with graphite)."], "members": [{"member": "Mo((CH3)3CN)2(N(CH3)2)2", "note": "None up to 923 K in RPBE. Perhaps lower in rev-vdW-DF2, r²SCAN+rVV10 and optB88-vdW. The precursor's carbon has no sink in the model's main runs, so any that stays shuts the face, and limits the growth by assumption. A lack of deposition by the precursor alone, or a window's upper end, is therefore no sign that it's stable. In the other limit, if its carbon can also become graphite with no barrier, which may be too easy, the precursor alone first goes on depositing at 550 °C in rev-vdW-DF2. Only bare C atoms and chains become graphite, so any other fragments can jam the face, and delay that by over 100 K. Near or below the simulated amounts of C*, DFT's layers rebuild the face or react, so their saturation is unsure, and a real face may go on reacting."}, {"member": "Mo((CH3)3CN)2Cl2", "note": "Perhaps lower in rev-vdW-DF2, r²SCAN+rVV10, optB88-vdW and RPBE. The precursor's carbon has no sink in the model's main runs, so any that stays shuts the face, and limits the growth by assumption. A lack of deposition by the precursor alone, or a window's upper end, is therefore no sign that it's stable. In the other limit, if its carbon can also become graphite with no barrier, which may be too easy, the precursor alone first goes on depositing at 625 °C in rev-vdW-DF2. Only bare C atoms and chains become graphite, so any other fragments can jam the face, and delay that by over 100 K."}, {"member": "Mo(C6H6)(CO)3", "note": "The precursor's carbon has no sink in the model's main runs, so any that stays shuts the face, and limits the growth by assumption. A lack of deposition by the precursor alone, or a window's upper end, is therefore no sign that it's stable. In the other limit, if its carbon can also become graphite with no barrier, which may be too easy, the precursor alone first goes on depositing at 225 °C in rev-vdW-DF2. Only bare C atoms and chains become graphite, so any other fragments can jam the face, and delay that by over 100 K. Near or below the simulated amounts of O*, DFT's layers rebuild the face or react, so their saturation is unsure, and a real face may go on reacting.", "rev-vdW-DF2": 473.0, "r²SCAN+rVV10": 498.0, "optB88-vdW": 473.0, "RPBE": 373.0}, {"member": "Mo(C6H6)2", "note": "Perhaps lower in rev-vdW-DF2, r²SCAN+rVV10, optB88-vdW and RPBE. The precursor's carbon has no sink in the model's main runs, so any that stays shuts the face, and limits the growth by assumption. A lack of deposition by the precursor alone, or a window's upper end, is therefore no sign that it's stable. In the other limit, if its carbon can also become graphite with no barrier, which may be too easy, the precursor alone first goes on depositing at 150 °C in rev-vdW-DF2. Only bare C atoms and chains become graphite, so any other fragments can jam the face, and delay that by over 100 K."}, {"member": "Mo(CH2CHCH2)4", "note": "Perhaps lower in rev-vdW-DF2, r²SCAN+rVV10, optB88-vdW and RPBE. As the precursor lands, a ligand already lets go of much of its hold on the metal, so its binding includes that, and its first barriers aren't those of the whole molecule. Whether a search finds such a form is partly chance, and can make similar precursors' binding differ by over 2 eV. The precursor's carbon has no sink in the model's main runs, so any that stays shuts the face, and limits the growth by assumption. A lack of deposition by the precursor alone, or a window's upper end, is therefore no sign that it's stable. In the other limit, if its carbon can also become graphite with no barrier, which may be too easy, the precursor alone first goes on depositing at 225 °C in rev-vdW-DF2. Only bare C atoms and chains become graphite, so any other fragments can jam the face, and delay that by over 100 K."}, {"member": "Mo(CH2CHCH2)Cp(CO)2", "note": "Perhaps lower in rev-vdW-DF2, r²SCAN+rVV10, optB88-vdW and RPBE. As the precursor lands, a ligand already lets go of much of its hold on the metal, so its binding includes that, and its first barriers aren't those of the whole molecule. Whether a search finds such a form is partly chance, and can make similar precursors' binding differ by over 2 eV. The precursor's carbon has no sink in the model's main runs, so any that stays shuts the face, and limits the growth by assumption. A lack of deposition by the precursor alone, or a window's upper end, is therefore no sign that it's stable. In the other limit, if its carbon can also become graphite with no barrier, which may be too easy, the precursor alone first goes on depositing at 525 °C in rev-vdW-DF2. Only bare C atoms and chains become graphite, so any other fragments can jam the face, and delay that by over 100 K. Near or below the simulated amounts of O*, DFT's layers rebuild the face or react, so their saturation is unsure, and a real face may go on reacting."}, {"member": "Mo(CH2CHCHCH2)3", "note": "Perhaps lower in rev-vdW-DF2, r²SCAN+rVV10, optB88-vdW and RPBE. As the precursor lands, a ligand already lets go of much of its hold on the metal, so its binding includes that, and its first barriers aren't those of the whole molecule. Whether a search finds such a form is partly chance, and can make similar precursors' binding differ by over 2 eV. The precursor's carbon has no sink in the model's main runs, so any that stays shuts the face, and limits the growth by assumption. A lack of deposition by the precursor alone, or a window's upper end, is therefore no sign that it's stable. In the other limit, if its carbon can also become graphite with no barrier, which may be too easy, the precursor alone first goes on depositing at 125 °C in rev-vdW-DF2. Only bare C atoms and chains become graphite, so any other fragments can jam the face, and delay that by over 100 K."}, {"member": "Mo(CO)6", "note": "The precursor's carbon has no sink in the model's main runs, so any that stays shuts the face, and limits the growth by assumption. A lack of deposition by the precursor alone, or a window's upper end, is therefore no sign that it's stable. In the other limit, if its carbon can also become graphite with no barrier, which may be too easy, the precursor alone first goes on depositing at 125 °C in rev-vdW-DF2. Only bare C atoms and chains become graphite, so any other fragments can jam the face, and delay that by over 100 K. Near or below the simulated amounts of O*, DFT's layers rebuild the face or react, so their saturation is unsure, and a real face may go on reacting.", "rev-vdW-DF2": 473.0, "r²SCAN+rVV10": 523.0, "optB88-vdW": 448.0, "RPBE": 398.0}, {"member": "Mo(N(CH3)2)4", "note": "Perhaps lower in rev-vdW-DF2, r²SCAN+rVV10, optB88-vdW and RPBE. The precursor's carbon has no sink in the model's main runs, so any that stays shuts the face, and limits the growth by assumption. A lack of deposition by the precursor alone, or a window's upper end, is therefore no sign that it's stable. In the other limit, if its carbon can also become graphite with no barrier, which may be too easy, the precursor alone first goes on depositing at 525 °C in rev-vdW-DF2. Only bare C atoms and chains become graphite, so any other fragments can jam the face, and delay that by over 100 K."}, {"member": "Mo(PhEt)2", "note": "None up to 923 K in RPBE. Perhaps lower in rev-vdW-DF2, r²SCAN+rVV10 and optB88-vdW. The precursor's carbon has no sink in the model's main runs, so any that stays shuts the face, and limits the growth by assumption. A lack of deposition by the precursor alone, or a window's upper end, is therefore no sign that it's stable. In the other limit, if its carbon can also become graphite with no barrier, which may be too easy, the precursor alone first goes on depositing at 200 °C in rev-vdW-DF2. Only bare C atoms and chains become graphite, so any other fragments can jam the face, and delay that by over 100 K."}, {"member": "Mo(PhMe)2", "note": "None up to 923 K in RPBE. Perhaps lower in rev-vdW-DF2, r²SCAN+rVV10 and optB88-vdW. The precursor's carbon has no sink in the model's main runs, so any that stays shuts the face, and limits the growth by assumption. A lack of deposition by the precursor alone, or a window's upper end, is therefore no sign that it's stable. In the other limit, if its carbon can also become graphite with no barrier, which may be too easy, the precursor alone first goes on depositing at 100 °C in rev-vdW-DF2. Only bare C atoms and chains become graphite, so any other fragments can jam the face, and delay that by over 100 K."}, {"member": "Mo(acac)3", "note": "Perhaps lower in RPBE. With shared crowding, 373 K. As the precursor lands, a ligand already lets go of much of its hold on the metal, so its binding includes that, and its first barriers aren't those of the whole molecule. Whether a search finds such a form is partly chance, and can make similar precursors' binding differ by over 2 eV. The precursor's carbon has no sink in the model's main runs, so any that stays shuts the face, and limits the growth by assumption. A lack of deposition by the precursor alone, or a window's upper end, is therefore no sign that it's stable. In the other limit, if its carbon can also become graphite with no barrier, which may be too easy, the precursor alone first goes on depositing at 625 °C in rev-vdW-DF2. Only bare C atoms and chains become graphite, so any other fragments can jam the face, and delay that by over 100 K. Near or below the simulated amounts of O*, DFT's layers rebuild the face or react, so their saturation is unsure, and a real face may go on reacting.", "rev-vdW-DF2": 348.0, "r²SCAN+rVV10": 423.0, "optB88-vdW": 348.0}, {"member": "MoCp(CO)2(NO)", "note": "With shared crowding, 698 K. The precursor's carbon has no sink in the model's main runs, so any that stays shuts the face, and limits the growth by assumption. A lack of deposition by the precursor alone, or a window's upper end, is therefore no sign that it's stable. In the other limit, if its carbon can also become graphite with no barrier, which may be too easy, the precursor alone first goes on depositing at 575 °C in rev-vdW-DF2. Only bare C atoms and chains become graphite, so any other fragments can jam the face, and delay that by over 100 K. Near or below the simulated amounts of O*, DFT's layers rebuild the face or react, so their saturation is unsure, and a real face may go on reacting.", "rev-vdW-DF2": 673.0, "r²SCAN+rVV10": 723.0, "optB88-vdW": 698.0, "RPBE": 648.0}, {"member": "MoCp2Cl2", "note": "Perhaps lower in rev-vdW-DF2, r²SCAN+rVV10, optB88-vdW and RPBE. As the precursor lands, a ligand already lets go of much of its hold on the metal, so its binding includes that, and its first barriers aren't those of the whole molecule. Whether a search finds such a form is partly chance, and can make similar precursors' binding differ by over 2 eV. The precursor's carbon has no sink in the model's main runs, so any that stays shuts the face, and limits the growth by assumption. A lack of deposition by the precursor alone, or a window's upper end, is therefore no sign that it's stable. In the other limit, if its carbon can also become graphite with no barrier, which may be too easy, the precursor alone first goes on depositing at 400 °C in rev-vdW-DF2. Only bare C atoms and chains become graphite, so any other fragments can jam the face, and delay that by over 100 K."}, {"member": "MoH2(EtCp)2", "note": "Perhaps lower in rev-vdW-DF2, r²SCAN+rVV10, optB88-vdW and RPBE. As the precursor lands, a ligand already lets go of much of its hold on the metal, so its binding includes that, and its first barriers aren't those of the whole molecule. Whether a search finds such a form is partly chance, and can make similar precursors' binding differ by over 2 eV. The precursor's carbon has no sink in the model's main runs, so any that stays shuts the face, and limits the growth by assumption. A lack of deposition by the precursor alone, or a window's upper end, is therefore no sign that it's stable. In the other limit, if its carbon can also become graphite with no barrier, which may be too easy, the precursor alone first goes on depositing at 200 °C in rev-vdW-DF2. Only bare C atoms and chains become graphite, so any other fragments can jam the face, and delay that by over 100 K."}, {"member": "MoH2Cp2", "note": "Perhaps lower in rev-vdW-DF2, r²SCAN+rVV10, optB88-vdW and RPBE. As the precursor lands, a ligand already lets go of much of its hold on the metal, so its binding includes that, and its first barriers aren't those of the whole molecule. Whether a search finds such a form is partly chance, and can make similar precursors' binding differ by over 2 eV. The precursor's carbon has no sink in the model's main runs, so any that stays shuts the face, and limits the growth by assumption. A lack of deposition by the precursor alone, or a window's upper end, is therefore no sign that it's stable. In the other limit, if its carbon can also become graphite with no barrier, which may be too easy, the precursor alone first goes on depositing at 75 °C in rev-vdW-DF2. Only bare C atoms and chains become graphite, so any other fragments can jam the face, and delay that by over 100 K."}, {"member": "MoHCp(CO)3", "note": "With shared crowding, 473 K. The precursor's carbon has no sink in the model's main runs, so any that stays shuts the face, and limits the growth by assumption. A lack of deposition by the precursor alone, or a window's upper end, is therefore no sign that it's stable. In the other limit, if its carbon can also become graphite with no barrier, which may be too easy, the precursor alone first goes on depositing at 250 °C in rev-vdW-DF2. Only bare C atoms and chains become graphite, so any other fragments can jam the face, and delay that by over 100 K. Near or below the simulated amounts of O*, DFT's layers rebuild the face or react, so their saturation is unsure, and a real face may go on reacting.", "rev-vdW-DF2": 523.0, "r²SCAN+rVV10": 548.0, "optB88-vdW": 498.0, "RPBE": 448.0}, {"member": "MoO2(acac)2", "note": "Perhaps lower in rev-vdW-DF2, r²SCAN+rVV10, optB88-vdW and RPBE. The precursor's carbon has no sink in the model's main runs, so any that stays shuts the face, and limits the growth by assumption. A lack of deposition by the precursor alone, or a window's upper end, is therefore no sign that it's stable. In the other limit, if its carbon can also become graphite with no barrier, which may be too easy, the precursor alone first goes on depositing at 625 °C in rev-vdW-DF2. Only bare C atoms and chains become graphite, so any other fragments can jam the face, and delay that by over 100 K. Near or below the simulated amounts of O*, DFT's layers rebuild the face or react, so their saturation is unsure, and a real face may go on reacting."}]}, {"quantity": "the lowest temperature at which the precursor by itself goes on depositing if its carbon can also become graphite with no barrier, in K", "methods_and_checks": ["Our own mean-field simulations of thermal ALD on one face of the film, every 25 °C from 50 to 650 °C, with rate constants from plane-wave DFT: rev-vdW-DF2's structures and vibrations, and each functional's single points. Doses are 10 Pa of the precursor for 2 s and 100 Pa of each co-reactant for 10 s. optB88-vdW is close kin to rev-vdW-DF2, and RPBE has no dispersion, which can give a molecule a false barrier to landing. The model has only the film's own surface and buries free carbon only where a quantity says so, so it can miss the decomposition that ends a real window. It assumes that by-products never return, so that an uphill cycle can run, that a dose of Si or B limits itself, and that just one layer of a compound film can react in a cycle, and mixes freely. It also assumes that H and a co-reactant's own species don't crowd the precursor's, though in DFT's layers they do. Many windows rest on that, so a note gives rev-vdW-DF2's value with shared crowding where it differs. Each cycle has its own list of steps, whose choice can change a carbon-bearing precursor's growth hundreds of times, and decide whether there is any. A full layer can jam, since a step's products need their whole size in it, which can give a false lack of growth. Growth can be very sensitive to those sizes: making one residue 7% smaller cut one cycle's a hundredfold, and giving fragments that differ only in H their own sizes, in place of one, moved some onsets by over 200 K, in several functionals alike. Growth counts as the film's where it's near its composition, the precursor doesn't go on depositing with its residues, and no one foreign solid stays favoured, with over one atom a nm² of its foreign elements on the face, through all the doses (in unlimited growth, the precursor's) of the last cycle, or of most of the last ones where they swing. One usually is after some dose, so a real film may be impure. Growth doesn't count as self-limited where a longer dose of the precursor, or of a co-reactant with Al or Zn, was found to raise the deposit steeply, to several layers. All four functionals put every checked deposition from a halide, a carbonyl or RuO4 too far uphill, by about half of its enthalpy's mean size, so a lack of growth, or etching, may be false even where they agree. This model missed our pass mark against published processes (70% of each outcome right, and temperatures within 50 K, better than guessing their median and 75% in order). So did an earlier version, whose cases guided its changes. It ran at its own doses, on flat faces, and is fitted to no case, but wasn't built blind to any. Growth counted, self-limited or not, at any temperature that the paper tried, unless one foreign solid stayed favoured. The figures are rev-vdW-DF2's. Its new cases are too few for a pass. Of 6 processes that grew the metal, it grew it in 3, but all of those are just old cases with one more dose. In 6 that grew an oxide or a nitride, it grew no metal, but nothing else either. For 7 precursors, its temperatures of decomposition were a mean 219 K from the published ones (42% of the absolute temperature; +162 K with its sign), or 120 K (23%; +40 K) if their carbon can become graphite, against 85 K for guessing their median. Many of the published ones are only upper bounds, and one is disputed. On the old cases, which are no test of the changes, it grew the metal in 19 of the 24 that did (RPBE in 4, and rev-vdW-DF2 in 2 if every adsorbate crowds every other), and wrongly in 3 of the 11 that didn't. It was off by 78 K (16%; +58 K) in 18 lowest reported temperatures of growth, against 47 K for guessing, and by 267 K (50%; +255 K) in 8 of decomposition, or 126 K (24%; +37 K) with graphite, against 86 K. Temperatures outside 50 to 650 °C count as those ends, and without graphite 9 of the 15 precursors didn't decompose below 650 °C. Most of the processes that grew the metal burn the ligands of Ru, Rh or Ir, and none confirms the model's growth from a chloride, or of a silicide or an aluminide. The model also missed our pass mark on published processes for Co, Cu, Ni, Pt, W and four nitrides, with no silicide or aluminide among them. They were listed beforehand, but the model was then changed after runs on closely related cycles, and a few weren't calculated. In rev-vdW-DF2 it grew the metal in 13 of 15 that did (7 if every adsorbate crowds every other, and 4 in RPBE), though two of those were only a Cu precursor's own decomposition. The count stayed at 13 until more of nitrogen's steps were added, which made it 14, but that came after these results had been seen, so the gain is no test. It grew the metal in just 2 of 12 more that had been set aside as poorer tests. It grew a conducting nitride in 2 of 10 that did, and only from 450 °C. Of 28 that gave an oxide, another nitride or nothing, it wrongly grew the conductor in 11 (4 with that crowding), and nothing in 14. With O₂ or O₃ as the only co-reactant, all 12 processes of Co, Cu, Ni and W really gave oxides, but it gave the metal in 7. It was off by a mean 122 K (23% of the absolute temperature; +89 K with its sign) in 11 lowest reported temperatures of growth, most of all on the nitrides, against 79 K for guessing their median. In 11 temperatures of decomposition, many only bounds and none on Cu or Ni, it was off by 264 K (51%; +264 K), or 135 K (26%; +84 K) with graphite, against 66 K. Those figures count as 650 °C the 2 that didn't grow below that, and the 7 that didn't decompose (1 with graphite)."], "members": [{"member": "Mo((CH3)3CN)2(N(CH3)2)2", "note": "No temperature can be given in RPBE. The precursor's carbon has no sink in the model's main runs, so any that stays shuts the face, and limits the growth by assumption. A lack of deposition by the precursor alone, or a window's upper end, is therefore no sign that it's stable. In the other limit, if its carbon can also become graphite with no barrier, which may be too easy, the precursor alone first goes on depositing at 550 °C in rev-vdW-DF2. Only bare C atoms and chains become graphite, so any other fragments can jam the face, and delay that by over 100 K. Near or below the simulated amounts of C*, DFT's layers rebuild the face or react, so their saturation is unsure, and a real face may go on reacting.", "rev-vdW-DF2": 823.0, "r²SCAN+rVV10": 873.0, "optB88-vdW": 823.0}, {"member": "Mo((CH3)3CN)2Cl2", "note": "No temperature can be given in RPBE. With shared crowding, none. The precursor's carbon has no sink in the model's main runs, so any that stays shuts the face, and limits the growth by assumption. A lack of deposition by the precursor alone, or a window's upper end, is therefore no sign that it's stable. In the other limit, if its carbon can also become graphite with no barrier, which may be too easy, the precursor alone first goes on depositing at 625 °C in rev-vdW-DF2. Only bare C atoms and chains become graphite, so any other fragments can jam the face, and delay that by over 100 K.", "rev-vdW-DF2": 898.0, "r²SCAN+rVV10": 873.0, "optB88-vdW": 898.0}, {"member": "Mo(C6H6)(CO)3", "note": "The precursor's carbon has no sink in the model's main runs, so any that stays shuts the face, and limits the growth by assumption. A lack of deposition by the precursor alone, or a window's upper end, is therefore no sign that it's stable. In the other limit, if its carbon can also become graphite with no barrier, which may be too easy, the precursor alone first goes on depositing at 225 °C in rev-vdW-DF2. Only bare C atoms and chains become graphite, so any other fragments can jam the face, and delay that by over 100 K. Near or below the simulated amounts of O*, DFT's layers rebuild the face or react, so their saturation is unsure, and a real face may go on reacting.", "rev-vdW-DF2": 498.0, "r²SCAN+rVV10": 523.0, "optB88-vdW": 498.0, "RPBE": 373.0}, {"member": "Mo(C6H6)2", "note": "Perhaps lower in RPBE. The precursor's carbon has no sink in the model's main runs, so any that stays shuts the face, and limits the growth by assumption. A lack of deposition by the precursor alone, or a window's upper end, is therefore no sign that it's stable. In the other limit, if its carbon can also become graphite with no barrier, which may be too easy, the precursor alone first goes on depositing at 150 °C in rev-vdW-DF2. Only bare C atoms and chains become graphite, so any other fragments can jam the face, and delay that by over 100 K.", "rev-vdW-DF2": 423.0, "r²SCAN+rVV10": 423.0, "optB88-vdW": 423.0}, {"member": "Mo(CH2CHCH2)4", "note": "As the precursor lands, a ligand already lets go of much of its hold on the metal, so its binding includes that, and its first barriers aren't those of the whole molecule. Whether a search finds such a form is partly chance, and can make similar precursors' binding differ by over 2 eV. The precursor's carbon has no sink in the model's main runs, so any that stays shuts the face, and limits the growth by assumption. A lack of deposition by the precursor alone, or a window's upper end, is therefore no sign that it's stable. In the other limit, if its carbon can also become graphite with no barrier, which may be too easy, the precursor alone first goes on depositing at 225 °C in rev-vdW-DF2. Only bare C atoms and chains become graphite, so any other fragments can jam the face, and delay that by over 100 K.", "rev-vdW-DF2": 498.0, "r²SCAN+rVV10": 523.0, "optB88-vdW": 448.0, "RPBE": 448.0}, {"member": "Mo(CH2CHCH2)Cp(CO)2", "note": "With shared crowding, 748 K. As the precursor lands, a ligand already lets go of much of its hold on the metal, so its binding includes that, and its first barriers aren't those of the whole molecule. Whether a search finds such a form is partly chance, and can make similar precursors' binding differ by over 2 eV. The precursor's carbon has no sink in the model's main runs, so any that stays shuts the face, and limits the growth by assumption. A lack of deposition by the precursor alone, or a window's upper end, is therefore no sign that it's stable. In the other limit, if its carbon can also become graphite with no barrier, which may be too easy, the precursor alone first goes on depositing at 525 °C in rev-vdW-DF2. Only bare C atoms and chains become graphite, so any other fragments can jam the face, and delay that by over 100 K. Near or below the simulated amounts of O*, DFT's layers rebuild the face or react, so their saturation is unsure, and a real face may go on reacting.", "rev-vdW-DF2": 798.0, "r²SCAN+rVV10": 873.0, "optB88-vdW": 823.0}, {"member": "Mo(CH2CHCHCH2)3", "note": "As the precursor lands, a ligand already lets go of much of its hold on the metal, so its binding includes that, and its first barriers aren't those of the whole molecule. Whether a search finds such a form is partly chance, and can make similar precursors' binding differ by over 2 eV. The precursor's carbon has no sink in the model's main runs, so any that stays shuts the face, and limits the growth by assumption. A lack of deposition by the precursor alone, or a window's upper end, is therefore no sign that it's stable. In the other limit, if its carbon can also become graphite with no barrier, which may be too easy, the precursor alone first goes on depositing at 125 °C in rev-vdW-DF2. Only bare C atoms and chains become graphite, so any other fragments can jam the face, and delay that by over 100 K.", "rev-vdW-DF2": 398.0, "r²SCAN+rVV10": 423.0, "optB88-vdW": 348.0, "RPBE": 348.0}, {"member": "Mo(CO)6", "note": "Perhaps lower in RPBE. The precursor's carbon has no sink in the model's main runs, so any that stays shuts the face, and limits the growth by assumption. A lack of deposition by the precursor alone, or a window's upper end, is therefore no sign that it's stable. In the other limit, if its carbon can also become graphite with no barrier, which may be too easy, the precursor alone first goes on depositing at 125 °C in rev-vdW-DF2. Only bare C atoms and chains become graphite, so any other fragments can jam the face, and delay that by over 100 K. Near or below the simulated amounts of O*, DFT's layers rebuild the face or react, so their saturation is unsure, and a real face may go on reacting.", "rev-vdW-DF2": 398.0, "r²SCAN+rVV10": 423.0, "optB88-vdW": 398.0}, {"member": "Mo(N(CH3)2)4", "note": "No temperature can be given in RPBE. The precursor's carbon has no sink in the model's main runs, so any that stays shuts the face, and limits the growth by assumption. A lack of deposition by the precursor alone, or a window's upper end, is therefore no sign that it's stable. In the other limit, if its carbon can also become graphite with no barrier, which may be too easy, the precursor alone first goes on depositing at 525 °C in rev-vdW-DF2. Only bare C atoms and chains become graphite, so any other fragments can jam the face, and delay that by over 100 K.", "rev-vdW-DF2": 798.0, "r²SCAN+rVV10": 848.0, "optB88-vdW": 798.0}, {"member": "Mo(PhEt)2", "note": "No temperature can be given in RPBE. The precursor's carbon has no sink in the model's main runs, so any that stays shuts the face, and limits the growth by assumption. A lack of deposition by the precursor alone, or a window's upper end, is therefore no sign that it's stable. In the other limit, if its carbon can also become graphite with no barrier, which may be too easy, the precursor alone first goes on depositing at 200 °C in rev-vdW-DF2. Only bare C atoms and chains become graphite, so any other fragments can jam the face, and delay that by over 100 K.", "rev-vdW-DF2": 473.0, "r²SCAN+rVV10": 523.0, "optB88-vdW": 473.0}, {"member": "Mo(PhMe)2", "note": "No temperature can be given in RPBE. The precursor's carbon has no sink in the model's main runs, so any that stays shuts the face, and limits the growth by assumption. A lack of deposition by the precursor alone, or a window's upper end, is therefore no sign that it's stable. In the other limit, if its carbon can also become graphite with no barrier, which may be too easy, the precursor alone first goes on depositing at 100 °C in rev-vdW-DF2. Only bare C atoms and chains become graphite, so any other fragments can jam the face, and delay that by over 100 K.", "rev-vdW-DF2": 373.0, "r²SCAN+rVV10": 373.0, "optB88-vdW": 373.0}, {"member": "Mo(acac)3", "note": "No temperature can be given in r²SCAN+rVV10 and RPBE. As the precursor lands, a ligand already lets go of much of its hold on the metal, so its binding includes that, and its first barriers aren't those of the whole molecule. Whether a search finds such a form is partly chance, and can make similar precursors' binding differ by over 2 eV. The precursor's carbon has no sink in the model's main runs, so any that stays shuts the face, and limits the growth by assumption. A lack of deposition by the precursor alone, or a window's upper end, is therefore no sign that it's stable. In the other limit, if its carbon can also become graphite with no barrier, which may be too easy, the precursor alone first goes on depositing at 625 °C in rev-vdW-DF2. Only bare C atoms and chains become graphite, so any other fragments can jam the face, and delay that by over 100 K. Near or below the simulated amounts of O*, DFT's layers rebuild the face or react, so their saturation is unsure, and a real face may go on reacting.", "rev-vdW-DF2": 898.0, "optB88-vdW": 898.0}, {"member": "MoCp(CO)2(NO)", "note": "The precursor's carbon has no sink in the model's main runs, so any that stays shuts the face, and limits the growth by assumption. A lack of deposition by the precursor alone, or a window's upper end, is therefore no sign that it's stable. In the other limit, if its carbon can also become graphite with no barrier, which may be too easy, the precursor alone first goes on depositing at 575 °C in rev-vdW-DF2. Only bare C atoms and chains become graphite, so any other fragments can jam the face, and delay that by over 100 K. Near or below the simulated amounts of O*, DFT's layers rebuild the face or react, so their saturation is unsure, and a real face may go on reacting.", "rev-vdW-DF2": 848.0, "r²SCAN+rVV10": 923.0, "optB88-vdW": 823.0, "RPBE": 873.0}, {"member": "MoCp2Cl2", "note": "As the precursor lands, a ligand already lets go of much of its hold on the metal, so its binding includes that, and its first barriers aren't those of the whole molecule. Whether a search finds such a form is partly chance, and can make similar precursors' binding differ by over 2 eV. The precursor's carbon has no sink in the model's main runs, so any that stays shuts the face, and limits the growth by assumption. A lack of deposition by the precursor alone, or a window's upper end, is therefore no sign that it's stable. In the other limit, if its carbon can also become graphite with no barrier, which may be too easy, the precursor alone first goes on depositing at 400 °C in rev-vdW-DF2. Only bare C atoms and chains become graphite, so any other fragments can jam the face, and delay that by over 100 K.", "rev-vdW-DF2": 673.0, "r²SCAN+rVV10": 548.0, "optB88-vdW": 673.0, "RPBE": 698.0}, {"member": "MoH2(EtCp)2", "note": "As the precursor lands, a ligand already lets go of much of its hold on the metal, so its binding includes that, and its first barriers aren't those of the whole molecule. Whether a search finds such a form is partly chance, and can make similar precursors' binding differ by over 2 eV. The precursor's carbon has no sink in the model's main runs, so any that stays shuts the face, and limits the growth by assumption. A lack of deposition by the precursor alone, or a window's upper end, is therefore no sign that it's stable. In the other limit, if its carbon can also become graphite with no barrier, which may be too easy, the precursor alone first goes on depositing at 200 °C in rev-vdW-DF2. Only bare C atoms and chains become graphite, so any other fragments can jam the face, and delay that by over 100 K.", "rev-vdW-DF2": 473.0, "r²SCAN+rVV10": 498.0, "optB88-vdW": 473.0, "RPBE": 423.0}, {"member": "MoH2Cp2", "note": "With shared crowding, 473 K. As the precursor lands, a ligand already lets go of much of its hold on the metal, so its binding includes that, and its first barriers aren't those of the whole molecule. Whether a search finds such a form is partly chance, and can make similar precursors' binding differ by over 2 eV. The precursor's carbon has no sink in the model's main runs, so any that stays shuts the face, and limits the growth by assumption. A lack of deposition by the precursor alone, or a window's upper end, is therefore no sign that it's stable. In the other limit, if its carbon can also become graphite with no barrier, which may be too easy, the precursor alone first goes on depositing at 75 °C in rev-vdW-DF2. Only bare C atoms and chains become graphite, so any other fragments can jam the face, and delay that by over 100 K.", "rev-vdW-DF2": 348.0, "r²SCAN+rVV10": 373.0, "optB88-vdW": 448.0, "RPBE": 373.0}, {"member": "MoHCp(CO)3", "note": "With shared crowding, 473 K. The precursor's carbon has no sink in the model's main runs, so any that stays shuts the face, and limits the growth by assumption. A lack of deposition by the precursor alone, or a window's upper end, is therefore no sign that it's stable. In the other limit, if its carbon can also become graphite with no barrier, which may be too easy, the precursor alone first goes on depositing at 250 °C in rev-vdW-DF2. Only bare C atoms and chains become graphite, so any other fragments can jam the face, and delay that by over 100 K. Near or below the simulated amounts of O*, DFT's layers rebuild the face or react, so their saturation is unsure, and a real face may go on reacting.", "rev-vdW-DF2": 523.0, "r²SCAN+rVV10": 548.0, "optB88-vdW": 498.0, "RPBE": 423.0}, {"member": "MoO2(acac)2", "note": "No temperature can be given in r²SCAN+rVV10 and RPBE. The precursor's carbon has no sink in the model's main runs, so any that stays shuts the face, and limits the growth by assumption. A lack of deposition by the precursor alone, or a window's upper end, is therefore no sign that it's stable. In the other limit, if its carbon can also become graphite with no barrier, which may be too easy, the precursor alone first goes on depositing at 625 °C in rev-vdW-DF2. Only bare C atoms and chains become graphite, so any other fragments can jam the face, and delay that by over 100 K. Near or below the simulated amounts of O*, DFT's layers rebuild the face or react, so their saturation is unsure, and a real face may go on reacting.", "rev-vdW-DF2": 898.0, "optB88-vdW": 898.0}]}, {"quantity": "the width of the film's window of self-limited growth up to 400 °C, in K (25 for each temperature in it)", "methods_and_checks": ["Our own mean-field simulations of thermal ALD on one face of the film, every 25 °C from 50 to 650 °C, with rate constants from plane-wave DFT: rev-vdW-DF2's structures and vibrations, and each functional's single points. Doses are 10 Pa of the precursor for 2 s and 100 Pa of each co-reactant for 10 s. optB88-vdW is close kin to rev-vdW-DF2, and RPBE has no dispersion, which can give a molecule a false barrier to landing. The model has only the film's own surface and buries free carbon only where a quantity says so, so it can miss the decomposition that ends a real window. It assumes that by-products never return, so that an uphill cycle can run, that a dose of Si or B limits itself, and that just one layer of a compound film can react in a cycle, and mixes freely. It also assumes that H and a co-reactant's own species don't crowd the precursor's, though in DFT's layers they do. Many windows rest on that, so a note gives rev-vdW-DF2's value with shared crowding where it differs. Each cycle has its own list of steps, whose choice can change a carbon-bearing precursor's growth hundreds of times, and decide whether there is any. A full layer can jam, since a step's products need their whole size in it, which can give a false lack of growth. Growth can be very sensitive to those sizes: making one residue 7% smaller cut one cycle's a hundredfold, and giving fragments that differ only in H their own sizes, in place of one, moved some onsets by over 200 K, in several functionals alike. Growth counts as the film's where it's near its composition, the precursor doesn't go on depositing with its residues, and no one foreign solid stays favoured, with over one atom a nm² of its foreign elements on the face, through all the doses (in unlimited growth, the precursor's) of the last cycle, or of most of the last ones where they swing. One usually is after some dose, so a real film may be impure. Growth doesn't count as self-limited where a longer dose of the precursor, or of a co-reactant with Al or Zn, was found to raise the deposit steeply, to several layers. All four functionals put every checked deposition from a halide, a carbonyl or RuO4 too far uphill, by about half of its enthalpy's mean size, so a lack of growth, or etching, may be false even where they agree. This model missed our pass mark against published processes (70% of each outcome right, and temperatures within 50 K, better than guessing their median and 75% in order). So did an earlier version, whose cases guided its changes. It ran at its own doses, on flat faces, and is fitted to no case, but wasn't built blind to any. Growth counted, self-limited or not, at any temperature that the paper tried, unless one foreign solid stayed favoured. The figures are rev-vdW-DF2's. Its new cases are too few for a pass. Of 6 processes that grew the metal, it grew it in 3, but all of those are just old cases with one more dose. In 6 that grew an oxide or a nitride, it grew no metal, but nothing else either. For 7 precursors, its temperatures of decomposition were a mean 219 K from the published ones (42% of the absolute temperature; +162 K with its sign), or 120 K (23%; +40 K) if their carbon can become graphite, against 85 K for guessing their median. Many of the published ones are only upper bounds, and one is disputed. On the old cases, which are no test of the changes, it grew the metal in 19 of the 24 that did (RPBE in 4, and rev-vdW-DF2 in 2 if every adsorbate crowds every other), and wrongly in 3 of the 11 that didn't. It was off by 78 K (16%; +58 K) in 18 lowest reported temperatures of growth, against 47 K for guessing, and by 267 K (50%; +255 K) in 8 of decomposition, or 126 K (24%; +37 K) with graphite, against 86 K. Temperatures outside 50 to 650 °C count as those ends, and without graphite 9 of the 15 precursors didn't decompose below 650 °C. Most of the processes that grew the metal burn the ligands of Ru, Rh or Ir, and none confirms the model's growth from a chloride, or of a silicide or an aluminide. The model also missed our pass mark on published processes for Co, Cu, Ni, Pt, W and four nitrides, with no silicide or aluminide among them. They were listed beforehand, but the model was then changed after runs on closely related cycles, and a few weren't calculated. In rev-vdW-DF2 it grew the metal in 13 of 15 that did (7 if every adsorbate crowds every other, and 4 in RPBE), though two of those were only a Cu precursor's own decomposition. The count stayed at 13 until more of nitrogen's steps were added, which made it 14, but that came after these results had been seen, so the gain is no test. It grew the metal in just 2 of 12 more that had been set aside as poorer tests. It grew a conducting nitride in 2 of 10 that did, and only from 450 °C. Of 28 that gave an oxide, another nitride or nothing, it wrongly grew the conductor in 11 (4 with that crowding), and nothing in 14. With O₂ or O₃ as the only co-reactant, all 12 processes of Co, Cu, Ni and W really gave oxides, but it gave the metal in 7. It was off by a mean 122 K (23% of the absolute temperature; +89 K with its sign) in 11 lowest reported temperatures of growth, most of all on the nitrides, against 79 K for guessing their median. In 11 temperatures of decomposition, many only bounds and none on Cu or Ni, it was off by 264 K (51%; +264 K), or 135 K (26%; +84 K) with graphite, against 66 K. Those figures count as 650 °C the 2 that didn't grow below that, and the 7 that didn't decompose (1 with graphite)."], "members": [{"member": "Mo((CH3)3CN)2(N(CH3)2)2", "note": "The precursor's carbon has no sink in the model's main runs, so any that stays shuts the face, and limits the growth by assumption. A lack of deposition by the precursor alone, or a window's upper end, is therefore no sign that it's stable. In the other limit, if its carbon can also become graphite with no barrier, which may be too easy, the precursor alone first goes on depositing at 550 °C in rev-vdW-DF2. Only bare C atoms and chains become graphite, so any other fragments can jam the face, and delay that by over 100 K. Near or below the simulated amounts of C* and O*, DFT's layers rebuild the face or react, so their saturation is unsure, and a real face may go on reacting.", "rev-vdW-DF2": 0.0, "r²SCAN+rVV10": 0.0, "optB88-vdW": 0.0, "RPBE": 0.0}, {"member": "Mo((CH3)3CN)2Cl2", "note": "The precursor's carbon has no sink in the model's main runs, so any that stays shuts the face, and limits the growth by assumption. A lack of deposition by the precursor alone, or a window's upper end, is therefore no sign that it's stable. In the other limit, if its carbon can also become graphite with no barrier, which may be too easy, the precursor alone first goes on depositing at 625 °C in rev-vdW-DF2. Only bare C atoms and chains become graphite, so any other fragments can jam the face, and delay that by over 100 K. Near or below the simulated amounts of O*, DFT's layers rebuild the face or react, so their saturation is unsure, and a real face may go on reacting.", "rev-vdW-DF2": 0.0, "r²SCAN+rVV10": 0.0, "optB88-vdW": 0.0, "RPBE": 0.0}, {"member": "Mo(C6H6)(CO)3", "note": "The precursor's carbon has no sink in the model's main runs, so any that stays shuts the face, and limits the growth by assumption. A lack of deposition by the precursor alone, or a window's upper end, is therefore no sign that it's stable. In the other limit, if its carbon can also become graphite with no barrier, which may be too easy, the precursor alone first goes on depositing at 225 °C in rev-vdW-DF2. Only bare C atoms and chains become graphite, so any other fragments can jam the face, and delay that by over 100 K. Growth counts as self-limited at 450 to 500 °C in rev-vdW-DF2; 175 to 450 and 650 °C in RPBE, though it's unlimited at a lower temperature. Only thresholds tell the two apart, so it may still rise in step with the dose. Growth counts as self-limited at 450 to 525 °C in r²SCAN+rVV10, but may not be saturated, since at up to 100 K less the deposit rises steeply with a longer dose. At 275 and 350 °C in r²SCAN+rVV10 the cycles don't settle, but swing, and their mean is given. Such swings need the model's uniform layer, and may not be real. Near or below the simulated amounts of O*, DFT's layers rebuild the face or react, so their saturation is unsure, and a real face may go on reacting.", "rev-vdW-DF2": 0.0, "r²SCAN+rVV10": 0.0, "optB88-vdW": 0.0, "RPBE": 0.0}, {"member": "Mo(C6H6)2", "note": "The precursor's carbon has no sink in the model's main runs, so any that stays shuts the face, and limits the growth by assumption. A lack of deposition by the precursor alone, or a window's upper end, is therefore no sign that it's stable. In the other limit, if its carbon can also become graphite with no barrier, which may be too easy, the precursor alone first goes on depositing at 150 °C in rev-vdW-DF2. Only bare C atoms and chains become graphite, so any other fragments can jam the face, and delay that by over 100 K. Growth counts as self-limited at 425 to 650 °C in rev-vdW-DF2; 475 to 650 °C in r²SCAN+rVV10; 350 to 650 °C in RPBE, though it's unlimited at a lower temperature. Only thresholds tell the two apart, so it may still rise in step with the dose. Near or below the simulated amounts of O*, DFT's layers rebuild the face or react, so their saturation is unsure, and a real face may go on reacting.", "rev-vdW-DF2": 0.0, "r²SCAN+rVV10": 0.0, "optB88-vdW": 0.0, "RPBE": 0.0}, {"member": "Mo(CH2CHCH2)4", "note": "As the precursor lands, a ligand already lets go of much of its hold on the metal, so its binding includes that, and its first barriers aren't those of the whole molecule. Whether a search finds such a form is partly chance, and can make similar precursors' binding differ by over 2 eV. The precursor's carbon has no sink in the model's main runs, so any that stays shuts the face, and limits the growth by assumption. A lack of deposition by the precursor alone, or a window's upper end, is therefore no sign that it's stable. In the other limit, if its carbon can also become graphite with no barrier, which may be too easy, the precursor alone first goes on depositing at 225 °C in rev-vdW-DF2. Only bare C atoms and chains become graphite, so any other fragments can jam the face, and delay that by over 100 K. Near or below the simulated amounts of O*, DFT's layers rebuild the face or react, so their saturation is unsure, and a real face may go on reacting.", "rev-vdW-DF2": 0.0, "r²SCAN+rVV10": 0.0, "optB88-vdW": 0.0, "RPBE": 0.0}, {"member": "Mo(CH2CHCH2)Cp(CO)2", "note": "As the precursor lands, a ligand already lets go of much of its hold on the metal, so its binding includes that, and its first barriers aren't those of the whole molecule. Whether a search finds such a form is partly chance, and can make similar precursors' binding differ by over 2 eV. The precursor's carbon has no sink in the model's main runs, so any that stays shuts the face, and limits the growth by assumption. A lack of deposition by the precursor alone, or a window's upper end, is therefore no sign that it's stable. In the other limit, if its carbon can also become graphite with no barrier, which may be too easy, the precursor alone first goes on depositing at 525 °C in rev-vdW-DF2. Only bare C atoms and chains become graphite, so any other fragments can jam the face, and delay that by over 100 K. Near or below the simulated amounts of O*, DFT's layers rebuild the face or react, so their saturation is unsure, and a real face may go on reacting.", "rev-vdW-DF2": 0.0, "r²SCAN+rVV10": 0.0, "optB88-vdW": 0.0, "RPBE": 0.0}, {"member": "Mo(CH2CHCHCH2)3", "note": "As the precursor lands, a ligand already lets go of much of its hold on the metal, so its binding includes that, and its first barriers aren't those of the whole molecule. Whether a search finds such a form is partly chance, and can make similar precursors' binding differ by over 2 eV. The precursor's carbon has no sink in the model's main runs, so any that stays shuts the face, and limits the growth by assumption. A lack of deposition by the precursor alone, or a window's upper end, is therefore no sign that it's stable. In the other limit, if its carbon can also become graphite with no barrier, which may be too easy, the precursor alone first goes on depositing at 125 °C in rev-vdW-DF2. Only bare C atoms and chains become graphite, so any other fragments can jam the face, and delay that by over 100 K. Near or below the simulated amounts of O*, DFT's layers rebuild the face or react, so their saturation is unsure, and a real face may go on reacting.", "rev-vdW-DF2": 0.0, "r²SCAN+rVV10": 0.0, "optB88-vdW": 0.0, "RPBE": 0.0}, {"member": "Mo(CO)6", "note": "The precursor's carbon has no sink in the model's main runs, so any that stays shuts the face, and limits the growth by assumption. A lack of deposition by the precursor alone, or a window's upper end, is therefore no sign that it's stable. In the other limit, if its carbon can also become graphite with no barrier, which may be too easy, the precursor alone first goes on depositing at 125 °C in rev-vdW-DF2. Only bare C atoms and chains become graphite, so any other fragments can jam the face, and delay that by over 100 K. Near or below the simulated amounts of O*, DFT's layers rebuild the face or react, so their saturation is unsure, and a real face may go on reacting.", "rev-vdW-DF2": 0.0, "r²SCAN+rVV10": 0.0, "optB88-vdW": 0.0, "RPBE": 0.0}, {"member": "Mo(N(CH3)2)4", "note": "The precursor's carbon has no sink in the model's main runs, so any that stays shuts the face, and limits the growth by assumption. A lack of deposition by the precursor alone, or a window's upper end, is therefore no sign that it's stable. In the other limit, if its carbon can also become graphite with no barrier, which may be too easy, the precursor alone first goes on depositing at 525 °C in rev-vdW-DF2. Only bare C atoms and chains become graphite, so any other fragments can jam the face, and delay that by over 100 K. Near or below the simulated amounts of O*, DFT's layers rebuild the face or react, so their saturation is unsure, and a real face may go on reacting.", "rev-vdW-DF2": 0.0, "r²SCAN+rVV10": 0.0, "optB88-vdW": 0.0, "RPBE": 0.0}, {"member": "Mo(PF3)6", "note": "Near or below the simulated amounts of O*, DFT's layers rebuild the face or react, so their saturation is unsure, and a real face may go on reacting.", "rev-vdW-DF2": 0.0, "r²SCAN+rVV10": 0.0, "optB88-vdW": 0.0, "RPBE": 0.0}, {"member": "Mo(PhEt)2", "note": "The precursor's carbon has no sink in the model's main runs, so any that stays shuts the face, and limits the growth by assumption. A lack of deposition by the precursor alone, or a window's upper end, is therefore no sign that it's stable. In the other limit, if its carbon can also become graphite with no barrier, which may be too easy, the precursor alone first goes on depositing at 200 °C in rev-vdW-DF2. Only bare C atoms and chains become graphite, so any other fragments can jam the face, and delay that by over 100 K. Near or below the simulated amounts of O*, DFT's layers rebuild the face or react, so their saturation is unsure, and a real face may go on reacting.", "rev-vdW-DF2": 0.0, "r²SCAN+rVV10": 0.0, "optB88-vdW": 0.0, "RPBE": 0.0}, {"member": "Mo(PhMe)2", "note": "The precursor's carbon has no sink in the model's main runs, so any that stays shuts the face, and limits the growth by assumption. A lack of deposition by the precursor alone, or a window's upper end, is therefore no sign that it's stable. In the other limit, if its carbon can also become graphite with no barrier, which may be too easy, the precursor alone first goes on depositing at 100 °C in rev-vdW-DF2. Only bare C atoms and chains become graphite, so any other fragments can jam the face, and delay that by over 100 K. Near or below the simulated amounts of O*, DFT's layers rebuild the face or react, so their saturation is unsure, and a real face may go on reacting.", "rev-vdW-DF2": 0.0, "r²SCAN+rVV10": 0.0, "optB88-vdW": 0.0, "RPBE": 0.0}, {"member": "Mo(acac)3", "note": "As the precursor lands, a ligand already lets go of much of its hold on the metal, so its binding includes that, and its first barriers aren't those of the whole molecule. Whether a search finds such a form is partly chance, and can make similar precursors' binding differ by over 2 eV. The precursor's carbon has no sink in the model's main runs, so any that stays shuts the face, and limits the growth by assumption. A lack of deposition by the precursor alone, or a window's upper end, is therefore no sign that it's stable. In the other limit, if its carbon can also become graphite with no barrier, which may be too easy, the precursor alone first goes on depositing at 625 °C in rev-vdW-DF2. Only bare C atoms and chains become graphite, so any other fragments can jam the face, and delay that by over 100 K. Near or below the simulated amounts of O*, DFT's layers rebuild the face or react, so their saturation is unsure, and a real face may go on reacting.", "rev-vdW-DF2": 0.0, "r²SCAN+rVV10": 0.0, "optB88-vdW": 0.0, "RPBE": 0.0}, {"member": "MoBr4", "note": "Up to 400 °C the film is etched as MoOBr3 in only some functionals (350 to 375 °C in RPBE), so that may be their error. Up to 400 °C the film is etched as MoBr3 in only some functionals (400 °C in RPBE), so that may be their error. At 400 °C that gas's vapour pressure is about 1e-4 Pa in rev-vdW-DF2, 1e-5 Pa in r²SCAN+rVV10, 1e-4 Pa in optB88-vdW and 1e8 Pa in RPBE. Near or below the simulated amounts of O*, DFT's layers rebuild the face or react, so their saturation is unsure, and a real face may go on reacting.", "rev-vdW-DF2": 0.0, "r²SCAN+rVV10": 0.0, "optB88-vdW": 0.0, "RPBE": 0.0}, {"member": "MoCl4", "note": "Up to 400 °C the film is etched as MoOCl3 in only some functionals (350 to 375 °C in RPBE), so that may be their error. Up to 400 °C the film is etched as MoCl3 in only some functionals (400 °C in RPBE), so that may be their error. At 400 °C that gas's vapour pressure is about 1e-3 Pa in rev-vdW-DF2, 1e-4 Pa in r²SCAN+rVV10, 1e-4 Pa in optB88-vdW and 1e8 Pa in RPBE. Near or below the simulated amounts of O*, DFT's layers rebuild the face or react, so their saturation is unsure, and a real face may go on reacting.", "rev-vdW-DF2": 0.0, "r²SCAN+rVV10": 0.0, "optB88-vdW": 0.0, "RPBE": 0.0}, {"member": "MoCl5", "note": "MoCl4 leaves as fast as its vapour pressure in the model allows at 50 °C in optB88-vdW. That rate is an upper bound, and the pressure can be several powers of ten off, so any etching, onset or end of growth there is unsure. Up to 400 °C the film is etched as MoCl4 in only some functionals (375 °C in RPBE), so that may be their error. Up to 400 °C the film is etched as MoO2Cl2 in only some functionals (400 °C in RPBE), so that may be their error. Near or below the simulated amounts of O*, DFT's layers rebuild the face or react, so their saturation is unsure, and a real face may go on reacting.", "rev-vdW-DF2": 0.0, "r²SCAN+rVV10": 0.0, "optB88-vdW": 0.0, "RPBE": 0.0}, {"member": "MoCp(CO)2(NO)", "note": "The precursor's carbon has no sink in the model's main runs, so any that stays shuts the face, and limits the growth by assumption. A lack of deposition by the precursor alone, or a window's upper end, is therefore no sign that it's stable. In the other limit, if its carbon can also become graphite with no barrier, which may be too easy, the precursor alone first goes on depositing at 575 °C in rev-vdW-DF2. Only bare C atoms and chains become graphite, so any other fragments can jam the face, and delay that by over 100 K. Near or below the simulated amounts of O*, DFT's layers rebuild the face or react, so their saturation is unsure, and a real face may go on reacting.", "rev-vdW-DF2": 0.0, "r²SCAN+rVV10": 0.0, "optB88-vdW": 0.0, "RPBE": 0.0}, {"member": "MoCp2Cl2", "note": "As the precursor lands, a ligand already lets go of much of its hold on the metal, so its binding includes that, and its first barriers aren't those of the whole molecule. Whether a search finds such a form is partly chance, and can make similar precursors' binding differ by over 2 eV. The precursor's carbon has no sink in the model's main runs, so any that stays shuts the face, and limits the growth by assumption. A lack of deposition by the precursor alone, or a window's upper end, is therefore no sign that it's stable. In the other limit, if its carbon can also become graphite with no barrier, which may be too easy, the precursor alone first goes on depositing at 400 °C in rev-vdW-DF2. Only bare C atoms and chains become graphite, so any other fragments can jam the face, and delay that by over 100 K. Near or below the simulated amounts of O*, DFT's layers rebuild the face or react, so their saturation is unsure, and a real face may go on reacting.", "rev-vdW-DF2": 0.0, "r²SCAN+rVV10": 0.0, "optB88-vdW": 0.0, "RPBE": 0.0}, {"member": "MoF5", "note": "MoF4 leaves as fast as its vapour pressure in the model allows at 100 °C in rev-vdW-DF2; 175 to 225 °C in r²SCAN+rVV10; 150 to 175 °C in optB88-vdW. That rate is an upper bound, and the pressure can be several powers of ten off, so any etching, onset or end of growth there is unsure. Up to 400 °C the film is etched as MoF4 in only some functionals (325 °C in RPBE), so that may be their error. Near or below the simulated amounts of O*, DFT's layers rebuild the face or react, so their saturation is unsure, and a real face may go on reacting.", "rev-vdW-DF2": 0.0, "r²SCAN+rVV10": 0.0, "optB88-vdW": 0.0, "RPBE": 0.0}, {"member": "MoF6", "note": "Near or below the simulated amounts of O*, DFT's layers rebuild the face or react, so their saturation is unsure, and a real face may go on reacting.", "rev-vdW-DF2": 0.0, "r²SCAN+rVV10": 0.0, "optB88-vdW": 0.0, "RPBE": 0.0}, {"member": "MoH2(EtCp)2", "note": "As the precursor lands, a ligand already lets go of much of its hold on the metal, so its binding includes that, and its first barriers aren't those of the whole molecule. Whether a search finds such a form is partly chance, and can make similar precursors' binding differ by over 2 eV. The precursor's carbon has no sink in the model's main runs, so any that stays shuts the face, and limits the growth by assumption. A lack of deposition by the precursor alone, or a window's upper end, is therefore no sign that it's stable. In the other limit, if its carbon can also become graphite with no barrier, which may be too easy, the precursor alone first goes on depositing at 200 °C in rev-vdW-DF2. Only bare C atoms and chains become graphite, so any other fragments can jam the face, and delay that by over 100 K. Growth counts as self-limited at 350 to 400 °C in RPBE, though it's unlimited at a lower temperature. Only thresholds tell the two apart, so it may still rise in step with the dose. Near or below the simulated amounts of O*, DFT's layers rebuild the face or react, so their saturation is unsure, and a real face may go on reacting.", "rev-vdW-DF2": 0.0, "r²SCAN+rVV10": 0.0, "optB88-vdW": 0.0, "RPBE": 0.0}, {"member": "MoH2Cp2", "note": "As the precursor lands, a ligand already lets go of much of its hold on the metal, so its binding includes that, and its first barriers aren't those of the whole molecule. Whether a search finds such a form is partly chance, and can make similar precursors' binding differ by over 2 eV. The precursor's carbon has no sink in the model's main runs, so any that stays shuts the face, and limits the growth by assumption. A lack of deposition by the precursor alone, or a window's upper end, is therefore no sign that it's stable. In the other limit, if its carbon can also become graphite with no barrier, which may be too easy, the precursor alone first goes on depositing at 75 °C in rev-vdW-DF2. Only bare C atoms and chains become graphite, so any other fragments can jam the face, and delay that by over 100 K. Near or below the simulated amounts of O*, DFT's layers rebuild the face or react, so their saturation is unsure, and a real face may go on reacting.", "rev-vdW-DF2": 0.0, "r²SCAN+rVV10": 0.0, "optB88-vdW": 0.0, "RPBE": 0.0}, {"member": "MoHCp(CO)3", "note": "The precursor's carbon has no sink in the model's main runs, so any that stays shuts the face, and limits the growth by assumption. A lack of deposition by the precursor alone, or a window's upper end, is therefore no sign that it's stable. In the other limit, if its carbon can also become graphite with no barrier, which may be too easy, the precursor alone first goes on depositing at 250 °C in rev-vdW-DF2. Only bare C atoms and chains become graphite, so any other fragments can jam the face, and delay that by over 100 K. Near or below the simulated amounts of O*, DFT's layers rebuild the face or react, so their saturation is unsure, and a real face may go on reacting.", "rev-vdW-DF2": 0.0, "r²SCAN+rVV10": 0.0, "optB88-vdW": 0.0, "RPBE": 0.0}, {"member": "MoI4", "note": "MoI3 leaves as fast as its vapour pressure in the model allows at 400 to 425 °C in rev-vdW-DF2; 425 to 525 °C in r²SCAN+rVV10; 425 to 450 °C in optB88-vdW. That rate is an upper bound, and the pressure can be several powers of ten off, so any etching, onset or end of growth there is unsure. In rev-vdW-DF2 MoI4's dose is over 10,000 times its vapour pressure at 50 to 75 °C, so it would probably just condense there. The model doesn't let it, so any growth there may be false. Near or below the simulated amounts of O*, DFT's layers rebuild the face or react, so their saturation is unsure, and a real face may go on reacting.", "rev-vdW-DF2": 0.0, "r²SCAN+rVV10": 0.0, "optB88-vdW": 0.0, "RPBE": 0.0}, {"member": "MoO2(acac)2", "note": "The precursor's carbon has no sink in the model's main runs, so any that stays shuts the face, and limits the growth by assumption. A lack of deposition by the precursor alone, or a window's upper end, is therefore no sign that it's stable. In the other limit, if its carbon can also become graphite with no barrier, which may be too easy, the precursor alone first goes on depositing at 625 °C in rev-vdW-DF2. Only bare C atoms and chains become graphite, so any other fragments can jam the face, and delay that by over 100 K. Near or below the simulated amounts of O*, DFT's layers rebuild the face or react, so their saturation is unsure, and a real face may go on reacting.", "rev-vdW-DF2": 0.0, "r²SCAN+rVV10": 0.0, "optB88-vdW": 0.0, "RPBE": 0.0}, {"member": "MoO2Br2", "note": "Near or below the simulated amounts of O*, DFT's layers rebuild the face or react, so their saturation is unsure, and a real face may go on reacting.", "rev-vdW-DF2": 0.0, "r²SCAN+rVV10": 0.0, "optB88-vdW": 0.0, "RPBE": 0.0}, {"member": "MoO2Cl2", "note": "Near or below the simulated amounts of O*, DFT's layers rebuild the face or react, so their saturation is unsure, and a real face may go on reacting.", "rev-vdW-DF2": 0.0, "r²SCAN+rVV10": 0.0, "optB88-vdW": 0.0, "RPBE": 0.0}, {"member": "MoO2F2", "note": "Near or below the simulated amounts of O*, DFT's layers rebuild the face or react, so their saturation is unsure, and a real face may go on reacting.", "rev-vdW-DF2": 0.0, "r²SCAN+rVV10": 0.0, "optB88-vdW": 0.0, "RPBE": 0.0}, {"member": "MoO2I2", "note": "In rev-vdW-DF2 MoO2I2's dose is over 10,000 times its vapour pressure at 50 to 75 °C, so it would probably just condense there. The model doesn't let it, so any growth there may be false. Near or below the simulated amounts of O*, DFT's layers rebuild the face or react, so their saturation is unsure, and a real face may go on reacting.", "rev-vdW-DF2": 0.0, "r²SCAN+rVV10": 0.0, "optB88-vdW": 0.0, "RPBE": 0.0}, {"member": "MoOCl3", "note": "MoCl3 or MoCl4 or MoOCl2 leaves as fast as its vapour pressure in the model allows at 50 to 150 and 350 to 375 °C in optB88-vdW. That rate is an upper bound, and the pressure can be several powers of ten off, so any etching, onset or end of growth there is unsure. Up to 400 °C the film is etched as MoO2Cl2 in only some functionals (350 to 400 °C in RPBE), so that may be their error. Near or below the simulated amounts of O*, DFT's layers rebuild the face or react, so their saturation is unsure, and a real face may go on reacting.", "rev-vdW-DF2": 0.0, "r²SCAN+rVV10": 0.0, "optB88-vdW": 0.0, "RPBE": 0.0}, {"member": "MoOCl4", "note": "Near or below the simulated amounts of O*, DFT's layers rebuild the face or react, so their saturation is unsure, and a real face may go on reacting.", "rev-vdW-DF2": 0.0, "r²SCAN+rVV10": 0.0, "optB88-vdW": 0.0, "RPBE": 0.0}, {"member": "MoOF4", "note": "Near or below the simulated amounts of O*, DFT's layers rebuild the face or react, so their saturation is unsure, and a real face may go on reacting.", "rev-vdW-DF2": 0.0, "r²SCAN+rVV10": 0.0, "optB88-vdW": 0.0, "RPBE": 0.0}], "agreement": {"margin": 25.0, "all methods but RPBE": {"on_each_member's_sign": {"agree": 0, "disagree": 0, "too_close_to_tell": 32}, "on_each_pair's_order": {"agree": 0, "disagree": 0, "too_close_to_tell": 496}}, "all methods": {"on_each_member's_sign": {"agree": 0, "disagree": 0, "too_close_to_tell": 32}, "on_each_pair's_order": {"agree": 0, "disagree": 0, "too_close_to_tell": 496}}, "r²SCAN+rVV10 against rev-vdW-DF2": {"on_each_member's_sign": {"agree": 0, "disagree": 0, "too_close_to_tell": 32}, "on_each_pair's_order": {"agree": 0, "disagree": 0, "too_close_to_tell": 496}, "mean_difference": 0.0, "mean_absolute_difference_as_percent_of_the_mean_size": null, "mean_absolute_difference_in_changes_between_members_as_percent_of_their_mean_size": null}, "optB88-vdW against rev-vdW-DF2": {"on_each_member's_sign": {"agree": 0, "disagree": 0, "too_close_to_tell": 32}, "on_each_pair's_order": {"agree": 0, "disagree": 0, "too_close_to_tell": 496}, "mean_difference": 0.0, "mean_absolute_difference_as_percent_of_the_mean_size": null, "mean_absolute_difference_in_changes_between_members_as_percent_of_their_mean_size": null}, "RPBE against rev-vdW-DF2": {"on_each_member's_sign": {"agree": 0, "disagree": 0, "too_close_to_tell": 32}, "on_each_pair's_order": {"agree": 0, "disagree": 0, "too_close_to_tell": 496}, "mean_difference": 0.0, "mean_absolute_difference_as_percent_of_the_mean_size": null, "mean_absolute_difference_in_changes_between_members_as_percent_of_their_mean_size": null}}}]}